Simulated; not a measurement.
{"series": "Thermal ALD on Rh(211) with CH3OH", "what_changes": "the metal's precursor", "about": "These values are gathered from the members' own records, and the series may have further members that aren't given here. A pair of members is compared in the methods that have both. The methods disagree on it if two put it in opposite orders, each by more than any stated margin, and it's otherwise too close to tell if one is within that margin. Signs are counted likewise. A percentage is null where the mean size is within the margin. Agreement between methods doesn't show that they're right.", "quantities": [{"quantity": "the lowest temperature at which the film grows, limited or not, in K", "methods_and_checks": ["Our own mean-field simulations of thermal ALD on one face of the film, every 25 °C from 50 to 650 °C, with rate constants from plane-wave DFT: rev-vdW-DF2's structures and vibrations, and each functional's single points. Doses are 10 Pa of the precursor for 2 s and 100 Pa of each co-reactant for 10 s. optB88-vdW is close kin to rev-vdW-DF2, and RPBE has no dispersion, which can give a molecule a false barrier to landing. The model has only the film's own surface and buries free carbon only where a quantity says so, so it can miss the decomposition that ends a real window. It assumes that by-products never return, so that an uphill cycle can run, that a dose of Si or B limits itself, and that just one layer of a compound film can react in a cycle, and mixes freely. It also assumes that H and a co-reactant's own species don't crowd the precursor's, though in DFT's layers they do. Many windows rest on that, so a note gives rev-vdW-DF2's value with shared crowding where it differs. Each cycle has its own list of steps, whose choice can change a carbon-bearing precursor's growth hundreds of times, and decide whether there is any. A full layer can jam, since a step's products need their whole size in it, which can give a false lack of growth. Growth can be very sensitive to those sizes: making one residue 7% smaller cut one cycle's a hundredfold, and giving fragments that differ only in H their own sizes, in place of one, moved some onsets by over 200 K, in several functionals alike. Growth counts as the film's where it's near its composition, the precursor doesn't go on depositing with its residues, and no one foreign solid stays favoured, with over one atom a nm² of its foreign elements on the face, through all the doses (in unlimited growth, the precursor's) of the last cycle, or of most of the last ones where they swing. One usually is after some dose, so a real film may be impure. Growth doesn't count as self-limited where a longer dose of the precursor, or of a co-reactant with Al or Zn, was found to raise the deposit steeply, to several layers. All four functionals put every checked deposition from a halide, a carbonyl or RuO4 too far uphill, by about half of its enthalpy's mean size, so a lack of growth, or etching, may be false even where they agree. This model missed our pass mark against published processes (70% of each outcome right, and temperatures within 50 K, better than guessing their median and 75% in order). So did an earlier version, whose cases guided its changes. It ran at its own doses, on flat faces, and is fitted to no case, but wasn't built blind to any. Growth counted, self-limited or not, at any temperature that the paper tried, unless one foreign solid stayed favoured. The figures are rev-vdW-DF2's. Its new cases are too few for a pass. Of 6 processes that grew the metal, it grew it in 3, but all of those are just old cases with one more dose. In 6 that grew an oxide or a nitride, it grew no metal, but nothing else either. For 7 precursors, its temperatures of decomposition were a mean 219 K from the published ones (42% of the absolute temperature; +162 K with its sign), or 120 K (23%; +40 K) if their carbon can become graphite, against 85 K for guessing their median. Many of the published ones are only upper bounds, and one is disputed. On the old cases, which are no test of the changes, it grew the metal in 19 of the 24 that did (RPBE in 4, and rev-vdW-DF2 in 2 if every adsorbate crowds every other), and wrongly in 3 of the 11 that didn't. It was off by 78 K (16%; +58 K) in 18 lowest reported temperatures of growth, against 47 K for guessing, and by 267 K (50%; +255 K) in 8 of decomposition, or 126 K (24%; +37 K) with graphite, against 86 K. Temperatures outside 50 to 650 °C count as those ends, and without graphite 9 of the 15 precursors didn't decompose below 650 °C. Most of the processes that grew the metal burn the ligands of Ru, Rh or Ir, and none confirms the model's growth from a chloride, or of a silicide or an aluminide. The model also missed our pass mark on published processes for Co, Cu, Ni, Pt, W and four nitrides, with no silicide or aluminide among them. They were listed beforehand, but the model was then changed after runs on closely related cycles, and a few weren't calculated. In rev-vdW-DF2 it grew the metal in 13 of 15 that did (7 if every adsorbate crowds every other, and 4 in RPBE), though two of those were only a Cu precursor's own decomposition. The count stayed at 13 until more of nitrogen's steps were added, which made it 14, but that came after these results had been seen, so the gain is no test. It grew the metal in just 2 of 12 more that had been set aside as poorer tests. It grew a conducting nitride in 2 of 10 that did, and only from 450 °C. Of 28 that gave an oxide, another nitride or nothing, it wrongly grew the conductor in 11 (4 with that crowding), and nothing in 14. With O₂ or O₃ as the only co-reactant, all 12 processes of Co, Cu, Ni and W really gave oxides, but it gave the metal in 7. It was off by a mean 122 K (23% of the absolute temperature; +89 K with its sign) in 11 lowest reported temperatures of growth, most of all on the nitrides, against 79 K for guessing their median. In 11 temperatures of decomposition, many only bounds and none on Cu or Ni, it was off by 264 K (51%; +264 K), or 135 K (26%; +84 K) with graphite, against 66 K. Those figures count as 650 °C the 2 that didn't grow below that, and the 7 that didn't decompose (1 with graphite)."], "members": [{"member": "Rh(C2H4)2(acac)", "note": "None up to 923 K in rev-vdW-DF2, r²SCAN+rVV10, optB88-vdW and RPBE. In the model all sites are alike, and each fragment and top has the best place that was found, so on this face every site can act as the step's edge, and the terraces have no paths of their own. The precursor's carbon has no sink in the model's main runs, so any that stays shuts the face, and limits the growth by assumption. A lack of deposition by the precursor alone, or a window's upper end, is therefore no sign that it's stable. In the other limit, if its carbon can also become graphite with no barrier, which may be too easy, the precursor alone first goes on depositing at 150 °C in rev-vdW-DF2. Only bare C atoms and chains become graphite, so any other fragments can jam the face, and delay that by over 100 K. Near or below the simulated amounts of C*, DFT's layers rebuild the face or react, so their saturation is unsure, and a real face may go on reacting."}, {"member": "Rh(C2H4)2Cp", "note": "None up to 923 K in rev-vdW-DF2, r²SCAN+rVV10, optB88-vdW and RPBE. The cycles already deposit from 898 K in rev-vdW-DF2 (solid C), 923 K in r²SCAN+rVV10 (solid C) and 848 K in optB88-vdW (solid C), and only the favouring of that solid keeps this from counting. How much of it would form wasn't calculated. In the model all sites are alike, and each fragment and top has the best place that was found, so on this face every site can act as the step's edge, and the terraces have no paths of their own. As the precursor lands, a ligand already lets go of much of its hold on the metal, so its binding includes that, and its first barriers aren't those of the whole molecule. Whether a search finds such a form is partly chance, and can make similar precursors' binding differ by over 2 eV. The precursor's carbon has no sink in the model's main runs, so any that stays shuts the face, and limits the growth by assumption. A lack of deposition by the precursor alone, or a window's upper end, is therefore no sign that it's stable. In the other limit, if its carbon can also become graphite with no barrier, which may be too easy, the precursor alone first goes on depositing at 325 °C in rev-vdW-DF2. Only bare C atoms and chains become graphite, so any other fragments can jam the face, and delay that by over 100 K."}, {"member": "Rh(CH2CHCH2)(CO)2", "note": "None up to 923 K in rev-vdW-DF2, r²SCAN+rVV10, optB88-vdW and RPBE. The cycles already deposit from 698 K in rev-vdW-DF2 (solid C), 698 K in r²SCAN+rVV10 (solid C), 548 K in optB88-vdW (solid C) and 723 K in RPBE (solid C), and only the favouring of that solid keeps this from counting. How much of it would form wasn't calculated. In the model all sites are alike, and each fragment and top has the best place that was found, so on this face every site can act as the step's edge, and the terraces have no paths of their own. As the precursor lands, a ligand already lets go of much of its hold on the metal, so its binding includes that, and its first barriers aren't those of the whole molecule. Whether a search finds such a form is partly chance, and can make similar precursors' binding differ by over 2 eV. The precursor's carbon has no sink in the model's main runs, so any that stays shuts the face, and limits the growth by assumption. A lack of deposition by the precursor alone, or a window's upper end, is therefore no sign that it's stable. In the other limit, if its carbon can also become graphite with no barrier, which may be too easy, the precursor alone first goes on depositing at 200 °C in rev-vdW-DF2. Only bare C atoms and chains become graphite, so any other fragments can jam the face, and delay that by over 100 K."}, {"member": "Rh(CH2CHCH2)3", "note": "None up to 923 K in rev-vdW-DF2, r²SCAN+rVV10, optB88-vdW and RPBE. The cycles already deposit from 923 K in rev-vdW-DF2 (solid C) and 773 K in optB88-vdW (solid C), and only the favouring of that solid keeps this from counting. How much of it would form wasn't calculated. In the model all sites are alike, and each fragment and top has the best place that was found, so on this face every site can act as the step's edge, and the terraces have no paths of their own. As the precursor lands, a ligand already lets go of much of its hold on the metal, so its binding includes that, and its first barriers aren't those of the whole molecule. Whether a search finds such a form is partly chance, and can make similar precursors' binding differ by over 2 eV. The precursor's carbon has no sink in the model's main runs, so any that stays shuts the face, and limits the growth by assumption. A lack of deposition by the precursor alone, or a window's upper end, is therefore no sign that it's stable. In the other limit, if its carbon can also become graphite with no barrier, which may be too easy, the precursor alone first goes on depositing at 225 °C in rev-vdW-DF2. Only bare C atoms and chains become graphite, so any other fragments can jam the face, and delay that by over 100 K."}, {"member": "Rh(CH2CHCHCH2)Cp", "note": "None up to 923 K in rev-vdW-DF2, r²SCAN+rVV10, optB88-vdW and RPBE. The cycles already deposit from 848 K in rev-vdW-DF2 (solid C), 873 K in r²SCAN+rVV10 (solid C) and 723 K in optB88-vdW (solid C), and only the favouring of that solid keeps this from counting. How much of it would form wasn't calculated. In the model all sites are alike, and each fragment and top has the best place that was found, so on this face every site can act as the step's edge, and the terraces have no paths of their own. As the precursor lands, a ligand already lets go of much of its hold on the metal, so its binding includes that, and its first barriers aren't those of the whole molecule. Whether a search finds such a form is partly chance, and can make similar precursors' binding differ by over 2 eV. The precursor's carbon has no sink in the model's main runs, so any that stays shuts the face, and limits the growth by assumption. A lack of deposition by the precursor alone, or a window's upper end, is therefore no sign that it's stable. In the other limit, if its carbon can also become graphite with no barrier, which may be too easy, the precursor alone first goes on depositing at 325 °C in rev-vdW-DF2. Only bare C atoms and chains become graphite, so any other fragments can jam the face, and delay that by over 100 K."}, {"member": "Rh(EtCp)(chd)", "note": "None up to 923 K in rev-vdW-DF2, r²SCAN+rVV10 and optB88-vdW. Perhaps lower in RPBE. The cycles already deposit from 898 K in optB88-vdW (solid C), and only the favouring of that solid keeps this from counting. How much of it would form wasn't calculated. In the model all sites are alike, and each fragment and top has the best place that was found, so on this face every site can act as the step's edge, and the terraces have no paths of their own. As the precursor lands, a ligand already lets go of much of its hold on the metal, so its binding includes that, and its first barriers aren't those of the whole molecule. Whether a search finds such a form is partly chance, and can make similar precursors' binding differ by over 2 eV. The precursor's carbon has no sink in the model's main runs, so any that stays shuts the face, and limits the growth by assumption. A lack of deposition by the precursor alone, or a window's upper end, is therefore no sign that it's stable. In the other limit, if its carbon can also become graphite with no barrier, which may be too easy, the precursor alone first goes on depositing at 275 °C in rev-vdW-DF2. Only bare C atoms and chains become graphite, so any other fragments can jam the face, and delay that by over 100 K. Growth counts as self-limited at 425 to 650 °C in RPBE, though it's unlimited at a lower temperature. Only thresholds tell the two apart, so it may still rise in step with the dose. ", "RPBE": 323.0}, {"member": "Rh(EtCp)(cod)", "note": "None up to 923 K in rev-vdW-DF2, r²SCAN+rVV10, optB88-vdW and RPBE. In the model all sites are alike, and each fragment and top has the best place that was found, so on this face every site can act as the step's edge, and the terraces have no paths of their own. As the precursor lands, a ligand already lets go of much of its hold on the metal, so its binding includes that, and its first barriers aren't those of the whole molecule. Whether a search finds such a form is partly chance, and can make similar precursors' binding differ by over 2 eV. The precursor's carbon has no sink in the model's main runs, so any that stays shuts the face, and limits the growth by assumption. A lack of deposition by the precursor alone, or a window's upper end, is therefore no sign that it's stable. In the other limit, if its carbon can also become graphite with no barrier, which may be too easy, the precursor alone first goes on depositing at 275 °C in rev-vdW-DF2. Only bare C atoms and chains become graphite, so any other fragments can jam the face, and delay that by over 100 K."}, {"member": "Rh(MeCp)(chd)", "note": "None up to 923 K in rev-vdW-DF2, r²SCAN+rVV10, optB88-vdW and RPBE. The cycles already deposit from 323 K in rev-vdW-DF2 (solid C), 823 K in r²SCAN+rVV10 (solid C) and 323 K in optB88-vdW (solid C), and only the favouring of that solid keeps this from counting. How much of it would form wasn't calculated. At 600 °C in rev-vdW-DF2; 475 and 550 °C in optB88-vdW the deposit rises in step with the precursor's dose, though the precursor alone deposits almost nothing. That run has only the shared steps, and may crowd the precursor's own O, N or Si differently, so either result may be false. In the model all sites are alike, and each fragment and top has the best place that was found, so on this face every site can act as the step's edge, and the terraces have no paths of their own. As the precursor lands, a ligand already lets go of much of its hold on the metal, so its binding includes that, and its first barriers aren't those of the whole molecule. Whether a search finds such a form is partly chance, and can make similar precursors' binding differ by over 2 eV. The precursor's carbon has no sink in the model's main runs, so any that stays shuts the face, and limits the growth by assumption. A lack of deposition by the precursor alone, or a window's upper end, is therefore no sign that it's stable. In the other limit, if its carbon can also become graphite with no barrier, which may be too easy, the precursor alone first goes on depositing at 100 °C in rev-vdW-DF2. Only bare C atoms and chains become graphite, so any other fragments can jam the face, and delay that by over 100 K. Growth counts as self-limited at 100, 325 and 525 to 575 °C in rev-vdW-DF2; 200 to 300, 400 to 450 and 500 °C in optB88-vdW, though it's unlimited at a lower temperature. Only thresholds tell the two apart, so it may still rise in step with the dose. "}, {"member": "Rh(acac)(CO)2", "note": "None up to 923 K in rev-vdW-DF2, r²SCAN+rVV10, optB88-vdW and RPBE. The cycles already deposit from 898 K in rev-vdW-DF2 (solid C), 898 K in r²SCAN+rVV10 (solid C) and 798 K in optB88-vdW (solid C), and only the favouring of that solid keeps this from counting. How much of it would form wasn't calculated. In the model all sites are alike, and each fragment and top has the best place that was found, so on this face every site can act as the step's edge, and the terraces have no paths of their own. As the precursor lands, a ligand already lets go of much of its hold on the metal, so its binding includes that, and its first barriers aren't those of the whole molecule. Whether a search finds such a form is partly chance, and can make similar precursors' binding differ by over 2 eV. The precursor's carbon has no sink in the model's main runs, so any that stays shuts the face, and limits the growth by assumption. A lack of deposition by the precursor alone, or a window's upper end, is therefore no sign that it's stable. In the other limit, if its carbon can also become graphite with no barrier, which may be too easy, the precursor alone first goes on depositing at 125 °C in rev-vdW-DF2. Only bare C atoms and chains become graphite, so any other fragments can jam the face, and delay that by over 100 K. Near or below the simulated amounts of C*, DFT's layers rebuild the face or react, so their saturation is unsure, and a real face may go on reacting."}, {"member": "Rh(acac)(cod)", "note": "None up to 923 K in rev-vdW-DF2, r²SCAN+rVV10, optB88-vdW and RPBE. In the model all sites are alike, and each fragment and top has the best place that was found, so on this face every site can act as the step's edge, and the terraces have no paths of their own. As the precursor lands, a ligand already lets go of much of its hold on the metal, so its binding includes that, and its first barriers aren't those of the whole molecule. Whether a search finds such a form is partly chance, and can make similar precursors' binding differ by over 2 eV. The precursor's carbon has no sink in the model's main runs, so any that stays shuts the face, and limits the growth by assumption. A lack of deposition by the precursor alone, or a window's upper end, is therefore no sign that it's stable. In the other limit, if its carbon can also become graphite with no barrier, which may be too easy, the precursor alone first goes on depositing at 275 °C in rev-vdW-DF2. Only bare C atoms and chains become graphite, so any other fragments can jam the face, and delay that by over 100 K. Near or below the simulated amounts of C*, DFT's layers rebuild the face or react, so their saturation is unsure, and a real face may go on reacting."}, {"member": "Rh(acac)3", "note": "None up to 923 K in rev-vdW-DF2, r²SCAN+rVV10, optB88-vdW and RPBE. In the model all sites are alike, and each fragment and top has the best place that was found, so on this face every site can act as the step's edge, and the terraces have no paths of their own. The precursor's carbon has no sink in the model's main runs, so any that stays shuts the face, and limits the growth by assumption. A lack of deposition by the precursor alone, or a window's upper end, is therefore no sign that it's stable. In the other limit, if its carbon can also become graphite with no barrier, which may be too easy, the precursor alone first goes on depositing at 200 °C in rev-vdW-DF2. Only bare C atoms and chains become graphite, so any other fragments can jam the face, and delay that by over 100 K. Near or below the simulated amounts of C*, DFT's layers rebuild the face or react, so their saturation is unsure, and a real face may go on reacting."}, {"member": "Rh(cod)Cp", "note": "None up to 923 K in rev-vdW-DF2, r²SCAN+rVV10, optB88-vdW and RPBE. In the model all sites are alike, and each fragment and top has the best place that was found, so on this face every site can act as the step's edge, and the terraces have no paths of their own. As the precursor lands, a ligand already lets go of much of its hold on the metal, so its binding includes that, and its first barriers aren't those of the whole molecule. Whether a search finds such a form is partly chance, and can make similar precursors' binding differ by over 2 eV. The precursor's carbon has no sink in the model's main runs, so any that stays shuts the face, and limits the growth by assumption. A lack of deposition by the precursor alone, or a window's upper end, is therefore no sign that it's stable. In the other limit, if its carbon can also become graphite with no barrier, which may be too easy, the precursor alone first goes on depositing at 300 °C in rev-vdW-DF2. Only bare C atoms and chains become graphite, so any other fragments can jam the face, and delay that by over 100 K."}, {"member": "Rh(hfac)(CO)2", "note": "None up to 923 K in rev-vdW-DF2, r²SCAN+rVV10, optB88-vdW and RPBE. The cycles already deposit from 848 K in optB88-vdW (solid C), and only the favouring of that solid keeps this from counting. How much of it would form wasn't calculated. In the model all sites are alike, and each fragment and top has the best place that was found, so on this face every site can act as the step's edge, and the terraces have no paths of their own. As the precursor lands, a ligand already lets go of much of its hold on the metal, so its binding includes that, and its first barriers aren't those of the whole molecule. Whether a search finds such a form is partly chance, and can make similar precursors' binding differ by over 2 eV. The precursor's carbon has no sink in the model's main runs, so any that stays shuts the face, and limits the growth by assumption. A lack of deposition by the precursor alone, or a window's upper end, is therefore no sign that it's stable. In the other limit, if its carbon can also become graphite with no barrier, which may be too easy, the precursor alone still stops up to 650 °C in rev-vdW-DF2. Other residues, or fragments that don't reach bare C, can still shut the face, so that is no sign of stability either."}, {"member": "RhCp(CO)2", "note": "None up to 923 K in rev-vdW-DF2, r²SCAN+rVV10, optB88-vdW and RPBE. The cycles already deposit from 773 K in rev-vdW-DF2 (solid C), 773 K in r²SCAN+rVV10 (solid C) and 673 K in optB88-vdW (solid C), and only the favouring of that solid keeps this from counting. How much of it would form wasn't calculated. In the model all sites are alike, and each fragment and top has the best place that was found, so on this face every site can act as the step's edge, and the terraces have no paths of their own. As the precursor lands, a ligand already lets go of much of its hold on the metal, so its binding includes that, and its first barriers aren't those of the whole molecule. Whether a search finds such a form is partly chance, and can make similar precursors' binding differ by over 2 eV. The precursor's carbon has no sink in the model's main runs, so any that stays shuts the face, and limits the growth by assumption. A lack of deposition by the precursor alone, or a window's upper end, is therefore no sign that it's stable. In the other limit, if its carbon can also become graphite with no barrier, which may be too easy, the precursor alone first goes on depositing at 350 °C in rev-vdW-DF2. Only bare C atoms and chains become graphite, so any other fragments can jam the face, and delay that by over 100 K."}, {"member": "[RhCl(CO)2]2", "note": "In the model all sites are alike, and each fragment and top has the best place that was found, so on this face every site can act as the step's edge, and the terraces have no paths of their own. The precursor's carbon has no sink in the model's main runs, so any that stays shuts the face, and limits the growth by assumption. A lack of deposition by the precursor alone, or a window's upper end, is therefore no sign that it's stable. In the other limit, if its carbon can also become graphite with no barrier, which may be too easy, the precursor alone first goes on depositing at 175 °C in rev-vdW-DF2. Only bare C atoms and chains become graphite, so any other fragments can jam the face, and delay that by over 100 K. RhCl3 (which is assumed to be as volatile as RhI3) leaves as fast as its vapour pressure in the model allows at 475 to 575 °C in rev-vdW-DF2; 550 to 650 °C in r²SCAN+rVV10; 525 to 650 °C in optB88-vdW. That rate is an upper bound, and the pressure can be several powers of ten off, so any etching, onset or end of growth there is unsure. At 175 to 300 °C in rev-vdW-DF2; 225 to 300 °C in r²SCAN+rVV10; 200 to 300 °C in optB88-vdW; 150 to 350 °C in RPBE the face grows under a layer of RhCl3*, whose volatility is assumed and whose size is rough, so that growth may be false.", "rev-vdW-DF2": 448.0, "r²SCAN+rVV10": 498.0, "optB88-vdW": 473.0, "RPBE": 423.0}, {"member": "[RhCl(PF3)2]2", "note": "In the model all sites are alike, and each fragment and top has the best place that was found, so on this face every site can act as the step's edge, and the terraces have no paths of their own. RhCl3 (which is assumed to be as volatile as RhI3) leaves as fast as its vapour pressure in the model allows at 550 to 625 °C in r²SCAN+rVV10; 525 to 550 °C in optB88-vdW. That rate is an upper bound, and the pressure can be several powers of ten off, so any etching, onset or end of growth there is unsure. At 300 °C in rev-vdW-DF2; 300 °C in optB88-vdW; 250 to 350 °C in RPBE the face grows under a layer of RhCl3*, whose volatility is assumed and whose size is rough, so that growth may be false.", "rev-vdW-DF2": 573.0, "r²SCAN+rVV10": 598.0, "optB88-vdW": 573.0, "RPBE": 523.0}], "agreement": {"margin": 25.0, "all methods but RPBE": {"on_each_member's_sign": {"agree": 2, "disagree": 0}, "on_each_pair's_order": {"agree": 1, "disagree": 0}}, "all methods": {"on_each_member's_sign": {"agree": 2, "disagree": 0}, "on_each_pair's_order": {"agree": 1, "disagree": 0}}, "r²SCAN+rVV10 against rev-vdW-DF2": {"on_each_member's_sign": {"agree": 2, "disagree": 0}, "on_each_pair's_order": {"agree": 1, "disagree": 0}, "mean_difference": 37.5, "mean_absolute_difference_as_percent_of_the_mean_size": 7.3, "mean_absolute_difference_in_changes_between_members_as_percent_of_their_mean_size": 20.0}, "optB88-vdW against rev-vdW-DF2": {"on_each_member's_sign": {"agree": 2, "disagree": 0}, "on_each_pair's_order": {"agree": 1, "disagree": 0}, "mean_difference": 12.5, "mean_absolute_difference_as_percent_of_the_mean_size": 2.4, "mean_absolute_difference_in_changes_between_members_as_percent_of_their_mean_size": 20.0}, "RPBE against rev-vdW-DF2": {"on_each_member's_sign": {"agree": 2, "disagree": 0}, "on_each_pair's_order": {"agree": 1, "disagree": 0}, "mean_difference": -37.5, "mean_absolute_difference_as_percent_of_the_mean_size": 7.3, "mean_absolute_difference_in_changes_between_members_as_percent_of_their_mean_size": 20.0}}}, {"quantity": "the lowest temperature at which the precursor by itself goes on depositing its metal, or a carbide, nitride, oxide or phosphide of it, in K", "methods_and_checks": ["Our own mean-field simulations of thermal ALD on one face of the film, every 25 °C from 50 to 650 °C, with rate constants from plane-wave DFT: rev-vdW-DF2's structures and vibrations, and each functional's single points. Doses are 10 Pa of the precursor for 2 s and 100 Pa of each co-reactant for 10 s. optB88-vdW is close kin to rev-vdW-DF2, and RPBE has no dispersion, which can give a molecule a false barrier to landing. The model has only the film's own surface and buries free carbon only where a quantity says so, so it can miss the decomposition that ends a real window. It assumes that by-products never return, so that an uphill cycle can run, that a dose of Si or B limits itself, and that just one layer of a compound film can react in a cycle, and mixes freely. It also assumes that H and a co-reactant's own species don't crowd the precursor's, though in DFT's layers they do. Many windows rest on that, so a note gives rev-vdW-DF2's value with shared crowding where it differs. Each cycle has its own list of steps, whose choice can change a carbon-bearing precursor's growth hundreds of times, and decide whether there is any. A full layer can jam, since a step's products need their whole size in it, which can give a false lack of growth. Growth can be very sensitive to those sizes: making one residue 7% smaller cut one cycle's a hundredfold, and giving fragments that differ only in H their own sizes, in place of one, moved some onsets by over 200 K, in several functionals alike. Growth counts as the film's where it's near its composition, the precursor doesn't go on depositing with its residues, and no one foreign solid stays favoured, with over one atom a nm² of its foreign elements on the face, through all the doses (in unlimited growth, the precursor's) of the last cycle, or of most of the last ones where they swing. One usually is after some dose, so a real film may be impure. Growth doesn't count as self-limited where a longer dose of the precursor, or of a co-reactant with Al or Zn, was found to raise the deposit steeply, to several layers. All four functionals put every checked deposition from a halide, a carbonyl or RuO4 too far uphill, by about half of its enthalpy's mean size, so a lack of growth, or etching, may be false even where they agree. This model missed our pass mark against published processes (70% of each outcome right, and temperatures within 50 K, better than guessing their median and 75% in order). So did an earlier version, whose cases guided its changes. It ran at its own doses, on flat faces, and is fitted to no case, but wasn't built blind to any. Growth counted, self-limited or not, at any temperature that the paper tried, unless one foreign solid stayed favoured. The figures are rev-vdW-DF2's. Its new cases are too few for a pass. Of 6 processes that grew the metal, it grew it in 3, but all of those are just old cases with one more dose. In 6 that grew an oxide or a nitride, it grew no metal, but nothing else either. For 7 precursors, its temperatures of decomposition were a mean 219 K from the published ones (42% of the absolute temperature; +162 K with its sign), or 120 K (23%; +40 K) if their carbon can become graphite, against 85 K for guessing their median. Many of the published ones are only upper bounds, and one is disputed. On the old cases, which are no test of the changes, it grew the metal in 19 of the 24 that did (RPBE in 4, and rev-vdW-DF2 in 2 if every adsorbate crowds every other), and wrongly in 3 of the 11 that didn't. It was off by 78 K (16%; +58 K) in 18 lowest reported temperatures of growth, against 47 K for guessing, and by 267 K (50%; +255 K) in 8 of decomposition, or 126 K (24%; +37 K) with graphite, against 86 K. Temperatures outside 50 to 650 °C count as those ends, and without graphite 9 of the 15 precursors didn't decompose below 650 °C. Most of the processes that grew the metal burn the ligands of Ru, Rh or Ir, and none confirms the model's growth from a chloride, or of a silicide or an aluminide. The model also missed our pass mark on published processes for Co, Cu, Ni, Pt, W and four nitrides, with no silicide or aluminide among them. They were listed beforehand, but the model was then changed after runs on closely related cycles, and a few weren't calculated. In rev-vdW-DF2 it grew the metal in 13 of 15 that did (7 if every adsorbate crowds every other, and 4 in RPBE), though two of those were only a Cu precursor's own decomposition. The count stayed at 13 until more of nitrogen's steps were added, which made it 14, but that came after these results had been seen, so the gain is no test. It grew the metal in just 2 of 12 more that had been set aside as poorer tests. It grew a conducting nitride in 2 of 10 that did, and only from 450 °C. Of 28 that gave an oxide, another nitride or nothing, it wrongly grew the conductor in 11 (4 with that crowding), and nothing in 14. With O₂ or O₃ as the only co-reactant, all 12 processes of Co, Cu, Ni and W really gave oxides, but it gave the metal in 7. It was off by a mean 122 K (23% of the absolute temperature; +89 K with its sign) in 11 lowest reported temperatures of growth, most of all on the nitrides, against 79 K for guessing their median. In 11 temperatures of decomposition, many only bounds and none on Cu or Ni, it was off by 264 K (51%; +264 K), or 135 K (26%; +84 K) with graphite, against 66 K. Those figures count as 650 °C the 2 that didn't grow below that, and the 7 that didn't decompose (1 with graphite)."], "members": [{"member": "Rh(C2H4)2(acac)", "note": "No temperature can be given in rev-vdW-DF2, r²SCAN+rVV10, optB88-vdW and RPBE. In the model all sites are alike, and each fragment and top has the best place that was found, so on this face every site can act as the step's edge, and the terraces have no paths of their own. The precursor's carbon has no sink in the model's main runs, so any that stays shuts the face, and limits the growth by assumption. A lack of deposition by the precursor alone, or a window's upper end, is therefore no sign that it's stable. In the other limit, if its carbon can also become graphite with no barrier, which may be too easy, the precursor alone first goes on depositing at 150 °C in rev-vdW-DF2. Only bare C atoms and chains become graphite, so any other fragments can jam the face, and delay that by over 100 K. Near or below the simulated amounts of C*, DFT's layers rebuild the face or react, so their saturation is unsure, and a real face may go on reacting."}, {"member": "Rh(C2H4)2Cp", "note": "No temperature can be given in rev-vdW-DF2, r²SCAN+rVV10, optB88-vdW and RPBE. In the model all sites are alike, and each fragment and top has the best place that was found, so on this face every site can act as the step's edge, and the terraces have no paths of their own. As the precursor lands, a ligand already lets go of much of its hold on the metal, so its binding includes that, and its first barriers aren't those of the whole molecule. Whether a search finds such a form is partly chance, and can make similar precursors' binding differ by over 2 eV. The precursor's carbon has no sink in the model's main runs, so any that stays shuts the face, and limits the growth by assumption. A lack of deposition by the precursor alone, or a window's upper end, is therefore no sign that it's stable. In the other limit, if its carbon can also become graphite with no barrier, which may be too easy, the precursor alone first goes on depositing at 325 °C in rev-vdW-DF2. Only bare C atoms and chains become graphite, so any other fragments can jam the face, and delay that by over 100 K."}, {"member": "Rh(CH2CHCH2)(CO)2", "note": "With shared crowding, 523 K. In the model all sites are alike, and each fragment and top has the best place that was found, so on this face every site can act as the step's edge, and the terraces have no paths of their own. As the precursor lands, a ligand already lets go of much of its hold on the metal, so its binding includes that, and its first barriers aren't those of the whole molecule. Whether a search finds such a form is partly chance, and can make similar precursors' binding differ by over 2 eV. The precursor's carbon has no sink in the model's main runs, so any that stays shuts the face, and limits the growth by assumption. A lack of deposition by the precursor alone, or a window's upper end, is therefore no sign that it's stable. In the other limit, if its carbon can also become graphite with no barrier, which may be too easy, the precursor alone first goes on depositing at 200 °C in rev-vdW-DF2. Only bare C atoms and chains become graphite, so any other fragments can jam the face, and delay that by over 100 K.", "rev-vdW-DF2": 723.0, "r²SCAN+rVV10": 748.0, "optB88-vdW": 548.0, "RPBE": 723.0}, {"member": "Rh(CH2CHCH2)3", "note": "No temperature can be given in rev-vdW-DF2, r²SCAN+rVV10, optB88-vdW and RPBE. With shared crowding, 873 K. In the model all sites are alike, and each fragment and top has the best place that was found, so on this face every site can act as the step's edge, and the terraces have no paths of their own. As the precursor lands, a ligand already lets go of much of its hold on the metal, so its binding includes that, and its first barriers aren't those of the whole molecule. Whether a search finds such a form is partly chance, and can make similar precursors' binding differ by over 2 eV. The precursor's carbon has no sink in the model's main runs, so any that stays shuts the face, and limits the growth by assumption. A lack of deposition by the precursor alone, or a window's upper end, is therefore no sign that it's stable. In the other limit, if its carbon can also become graphite with no barrier, which may be too easy, the precursor alone first goes on depositing at 225 °C in rev-vdW-DF2. Only bare C atoms and chains become graphite, so any other fragments can jam the face, and delay that by over 100 K."}, {"member": "Rh(CH2CHCHCH2)Cp", "note": "No temperature can be given in rev-vdW-DF2, r²SCAN+rVV10, optB88-vdW and RPBE. In the model all sites are alike, and each fragment and top has the best place that was found, so on this face every site can act as the step's edge, and the terraces have no paths of their own. As the precursor lands, a ligand already lets go of much of its hold on the metal, so its binding includes that, and its first barriers aren't those of the whole molecule. Whether a search finds such a form is partly chance, and can make similar precursors' binding differ by over 2 eV. The precursor's carbon has no sink in the model's main runs, so any that stays shuts the face, and limits the growth by assumption. A lack of deposition by the precursor alone, or a window's upper end, is therefore no sign that it's stable. In the other limit, if its carbon can also become graphite with no barrier, which may be too easy, the precursor alone first goes on depositing at 325 °C in rev-vdW-DF2. Only bare C atoms and chains become graphite, so any other fragments can jam the face, and delay that by over 100 K."}, {"member": "Rh(EtCp)(chd)", "note": "No temperature can be given in rev-vdW-DF2, r²SCAN+rVV10 and optB88-vdW. Perhaps lower in RPBE. In the model all sites are alike, and each fragment and top has the best place that was found, so on this face every site can act as the step's edge, and the terraces have no paths of their own. As the precursor lands, a ligand already lets go of much of its hold on the metal, so its binding includes that, and its first barriers aren't those of the whole molecule. Whether a search finds such a form is partly chance, and can make similar precursors' binding differ by over 2 eV. The precursor's carbon has no sink in the model's main runs, so any that stays shuts the face, and limits the growth by assumption. A lack of deposition by the precursor alone, or a window's upper end, is therefore no sign that it's stable. In the other limit, if its carbon can also become graphite with no barrier, which may be too easy, the precursor alone first goes on depositing at 275 °C in rev-vdW-DF2. Only bare C atoms and chains become graphite, so any other fragments can jam the face, and delay that by over 100 K.", "RPBE": 323.0}, {"member": "Rh(EtCp)(cod)", "note": "No temperature can be given in rev-vdW-DF2, r²SCAN+rVV10, optB88-vdW and RPBE. In the model all sites are alike, and each fragment and top has the best place that was found, so on this face every site can act as the step's edge, and the terraces have no paths of their own. As the precursor lands, a ligand already lets go of much of its hold on the metal, so its binding includes that, and its first barriers aren't those of the whole molecule. Whether a search finds such a form is partly chance, and can make similar precursors' binding differ by over 2 eV. The precursor's carbon has no sink in the model's main runs, so any that stays shuts the face, and limits the growth by assumption. A lack of deposition by the precursor alone, or a window's upper end, is therefore no sign that it's stable. In the other limit, if its carbon can also become graphite with no barrier, which may be too easy, the precursor alone first goes on depositing at 275 °C in rev-vdW-DF2. Only bare C atoms and chains become graphite, so any other fragments can jam the face, and delay that by over 100 K."}, {"member": "Rh(MeCp)(chd)", "note": "No temperature can be given in r²SCAN+rVV10 and RPBE. Perhaps lower in optB88-vdW. With shared crowding, 323 K. At 600 °C in rev-vdW-DF2; 475 and 550 °C in optB88-vdW the deposit rises in step with the precursor's dose, though the precursor alone deposits almost nothing. That run has only the shared steps, and may crowd the precursor's own O, N or Si differently, so either result may be false. In the model all sites are alike, and each fragment and top has the best place that was found, so on this face every site can act as the step's edge, and the terraces have no paths of their own. As the precursor lands, a ligand already lets go of much of its hold on the metal, so its binding includes that, and its first barriers aren't those of the whole molecule. Whether a search finds such a form is partly chance, and can make similar precursors' binding differ by over 2 eV. The precursor's carbon has no sink in the model's main runs, so any that stays shuts the face, and limits the growth by assumption. A lack of deposition by the precursor alone, or a window's upper end, is therefore no sign that it's stable. In the other limit, if its carbon can also become graphite with no barrier, which may be too easy, the precursor alone first goes on depositing at 100 °C in rev-vdW-DF2. Only bare C atoms and chains become graphite, so any other fragments can jam the face, and delay that by over 100 K.", "rev-vdW-DF2": 448.0, "optB88-vdW": 323.0}, {"member": "Rh(acac)(CO)2", "note": "No temperature can be given in rev-vdW-DF2, r²SCAN+rVV10, optB88-vdW and RPBE. In the model all sites are alike, and each fragment and top has the best place that was found, so on this face every site can act as the step's edge, and the terraces have no paths of their own. As the precursor lands, a ligand already lets go of much of its hold on the metal, so its binding includes that, and its first barriers aren't those of the whole molecule. Whether a search finds such a form is partly chance, and can make similar precursors' binding differ by over 2 eV. The precursor's carbon has no sink in the model's main runs, so any that stays shuts the face, and limits the growth by assumption. A lack of deposition by the precursor alone, or a window's upper end, is therefore no sign that it's stable. In the other limit, if its carbon can also become graphite with no barrier, which may be too easy, the precursor alone first goes on depositing at 125 °C in rev-vdW-DF2. Only bare C atoms and chains become graphite, so any other fragments can jam the face, and delay that by over 100 K. Near or below the simulated amounts of C*, DFT's layers rebuild the face or react, so their saturation is unsure, and a real face may go on reacting."}, {"member": "Rh(acac)(cod)", "note": "No temperature can be given in rev-vdW-DF2, r²SCAN+rVV10, optB88-vdW and RPBE. In the model all sites are alike, and each fragment and top has the best place that was found, so on this face every site can act as the step's edge, and the terraces have no paths of their own. As the precursor lands, a ligand already lets go of much of its hold on the metal, so its binding includes that, and its first barriers aren't those of the whole molecule. Whether a search finds such a form is partly chance, and can make similar precursors' binding differ by over 2 eV. The precursor's carbon has no sink in the model's main runs, so any that stays shuts the face, and limits the growth by assumption. A lack of deposition by the precursor alone, or a window's upper end, is therefore no sign that it's stable. In the other limit, if its carbon can also become graphite with no barrier, which may be too easy, the precursor alone first goes on depositing at 275 °C in rev-vdW-DF2. Only bare C atoms and chains become graphite, so any other fragments can jam the face, and delay that by over 100 K. Near or below the simulated amounts of C*, DFT's layers rebuild the face or react, so their saturation is unsure, and a real face may go on reacting."}, {"member": "Rh(acac)3", "note": "No temperature can be given in rev-vdW-DF2, r²SCAN+rVV10, optB88-vdW and RPBE. In the model all sites are alike, and each fragment and top has the best place that was found, so on this face every site can act as the step's edge, and the terraces have no paths of their own. The precursor's carbon has no sink in the model's main runs, so any that stays shuts the face, and limits the growth by assumption. A lack of deposition by the precursor alone, or a window's upper end, is therefore no sign that it's stable. In the other limit, if its carbon can also become graphite with no barrier, which may be too easy, the precursor alone first goes on depositing at 200 °C in rev-vdW-DF2. Only bare C atoms and chains become graphite, so any other fragments can jam the face, and delay that by over 100 K. Near or below the simulated amounts of C*, DFT's layers rebuild the face or react, so their saturation is unsure, and a real face may go on reacting."}, {"member": "Rh(cod)Cp", "note": "No temperature can be given in rev-vdW-DF2, r²SCAN+rVV10, optB88-vdW and RPBE. In the model all sites are alike, and each fragment and top has the best place that was found, so on this face every site can act as the step's edge, and the terraces have no paths of their own. As the precursor lands, a ligand already lets go of much of its hold on the metal, so its binding includes that, and its first barriers aren't those of the whole molecule. Whether a search finds such a form is partly chance, and can make similar precursors' binding differ by over 2 eV. The precursor's carbon has no sink in the model's main runs, so any that stays shuts the face, and limits the growth by assumption. A lack of deposition by the precursor alone, or a window's upper end, is therefore no sign that it's stable. In the other limit, if its carbon can also become graphite with no barrier, which may be too easy, the precursor alone first goes on depositing at 300 °C in rev-vdW-DF2. Only bare C atoms and chains become graphite, so any other fragments can jam the face, and delay that by over 100 K."}, {"member": "Rh(hfac)(CO)2", "note": "No temperature can be given in rev-vdW-DF2, r²SCAN+rVV10, optB88-vdW and RPBE. In the model all sites are alike, and each fragment and top has the best place that was found, so on this face every site can act as the step's edge, and the terraces have no paths of their own. As the precursor lands, a ligand already lets go of much of its hold on the metal, so its binding includes that, and its first barriers aren't those of the whole molecule. Whether a search finds such a form is partly chance, and can make similar precursors' binding differ by over 2 eV. The precursor's carbon has no sink in the model's main runs, so any that stays shuts the face, and limits the growth by assumption. A lack of deposition by the precursor alone, or a window's upper end, is therefore no sign that it's stable. In the other limit, if its carbon can also become graphite with no barrier, which may be too easy, the precursor alone still stops up to 650 °C in rev-vdW-DF2. Other residues, or fragments that don't reach bare C, can still shut the face, so that is no sign of stability either."}, {"member": "RhCp(CO)2", "note": "No temperature can be given in rev-vdW-DF2, r²SCAN+rVV10, optB88-vdW and RPBE. With shared crowding, 698 K. In the model all sites are alike, and each fragment and top has the best place that was found, so on this face every site can act as the step's edge, and the terraces have no paths of their own. As the precursor lands, a ligand already lets go of much of its hold on the metal, so its binding includes that, and its first barriers aren't those of the whole molecule. Whether a search finds such a form is partly chance, and can make similar precursors' binding differ by over 2 eV. The precursor's carbon has no sink in the model's main runs, so any that stays shuts the face, and limits the growth by assumption. A lack of deposition by the precursor alone, or a window's upper end, is therefore no sign that it's stable. In the other limit, if its carbon can also become graphite with no barrier, which may be too easy, the precursor alone first goes on depositing at 350 °C in rev-vdW-DF2. Only bare C atoms and chains become graphite, so any other fragments can jam the face, and delay that by over 100 K."}, {"member": "[RhCl(CO)2]2", "note": "In the model all sites are alike, and each fragment and top has the best place that was found, so on this face every site can act as the step's edge, and the terraces have no paths of their own. The precursor's carbon has no sink in the model's main runs, so any that stays shuts the face, and limits the growth by assumption. A lack of deposition by the precursor alone, or a window's upper end, is therefore no sign that it's stable. In the other limit, if its carbon can also become graphite with no barrier, which may be too easy, the precursor alone first goes on depositing at 175 °C in rev-vdW-DF2. Only bare C atoms and chains become graphite, so any other fragments can jam the face, and delay that by over 100 K. RhCl3 (which is assumed to be as volatile as RhI3) leaves as fast as its vapour pressure in the model allows at 475 to 575 °C in rev-vdW-DF2; 550 to 650 °C in r²SCAN+rVV10; 525 to 650 °C in optB88-vdW. That rate is an upper bound, and the pressure can be several powers of ten off, so any etching, onset or end of growth there is unsure.", "rev-vdW-DF2": 448.0, "r²SCAN+rVV10": 498.0, "optB88-vdW": 473.0, "RPBE": 423.0}, {"member": "[RhCl(PF3)2]2", "note": "In the model all sites are alike, and each fragment and top has the best place that was found, so on this face every site can act as the step's edge, and the terraces have no paths of their own. RhCl3 (which is assumed to be as volatile as RhI3) leaves as fast as its vapour pressure in the model allows at 550 to 625 °C in r²SCAN+rVV10; 525 to 550 °C in optB88-vdW. That rate is an upper bound, and the pressure can be several powers of ten off, so any etching, onset or end of growth there is unsure.", "rev-vdW-DF2": 573.0, "r²SCAN+rVV10": 648.0, "optB88-vdW": 573.0, "RPBE": 523.0}], "agreement": {"margin": 25.0, "all methods but RPBE": {"on_each_member's_sign": {"agree": 4, "disagree": 0}, "on_each_pair's_order": {"agree": 4, "disagree": 0, "too_close_to_tell": 2}}, "all methods": {"on_each_member's_sign": {"agree": 4, "disagree": 0}, "on_each_pair's_order": {"agree": 4, "disagree": 0, "too_close_to_tell": 2}}, "optB88-vdW against rev-vdW-DF2": {"on_each_member's_sign": {"agree": 4, "disagree": 0}, "on_each_pair's_order": {"agree": 4, "disagree": 0, "too_close_to_tell": 2}, "mean_difference": -68.8, "mean_absolute_difference_as_percent_of_the_mean_size": 14.8, "mean_absolute_difference_in_changes_between_members_as_percent_of_their_mean_size": 76.3}, "r²SCAN+rVV10 against rev-vdW-DF2": {"on_each_member's_sign": {"agree": 3, "disagree": 0}, "on_each_pair's_order": {"agree": 3, "disagree": 0}, "mean_difference": 50.0, "mean_absolute_difference_as_percent_of_the_mean_size": 8.6, "mean_absolute_difference_in_changes_between_members_as_percent_of_their_mean_size": 18.2}, "RPBE against rev-vdW-DF2": {"on_each_member's_sign": {"agree": 3, "disagree": 0}, "on_each_pair's_order": {"agree": 3, "disagree": 0}, "mean_difference": -25.0, "mean_absolute_difference_as_percent_of_the_mean_size": 4.3, "mean_absolute_difference_in_changes_between_members_as_percent_of_their_mean_size": 18.2}}}, {"quantity": "the lowest temperature at which one dose of the precursor by itself leaves a C atom a nm² in broken ligands, in K", "methods_and_checks": ["Our own mean-field simulations of thermal ALD on one face of the film, every 25 °C from 50 to 650 °C, with rate constants from plane-wave DFT: rev-vdW-DF2's structures and vibrations, and each functional's single points. Doses are 10 Pa of the precursor for 2 s and 100 Pa of each co-reactant for 10 s. optB88-vdW is close kin to rev-vdW-DF2, and RPBE has no dispersion, which can give a molecule a false barrier to landing. The model has only the film's own surface and buries free carbon only where a quantity says so, so it can miss the decomposition that ends a real window. It assumes that by-products never return, so that an uphill cycle can run, that a dose of Si or B limits itself, and that just one layer of a compound film can react in a cycle, and mixes freely. It also assumes that H and a co-reactant's own species don't crowd the precursor's, though in DFT's layers they do. Many windows rest on that, so a note gives rev-vdW-DF2's value with shared crowding where it differs. Each cycle has its own list of steps, whose choice can change a carbon-bearing precursor's growth hundreds of times, and decide whether there is any. A full layer can jam, since a step's products need their whole size in it, which can give a false lack of growth. Growth can be very sensitive to those sizes: making one residue 7% smaller cut one cycle's a hundredfold, and giving fragments that differ only in H their own sizes, in place of one, moved some onsets by over 200 K, in several functionals alike. Growth counts as the film's where it's near its composition, the precursor doesn't go on depositing with its residues, and no one foreign solid stays favoured, with over one atom a nm² of its foreign elements on the face, through all the doses (in unlimited growth, the precursor's) of the last cycle, or of most of the last ones where they swing. One usually is after some dose, so a real film may be impure. Growth doesn't count as self-limited where a longer dose of the precursor, or of a co-reactant with Al or Zn, was found to raise the deposit steeply, to several layers. All four functionals put every checked deposition from a halide, a carbonyl or RuO4 too far uphill, by about half of its enthalpy's mean size, so a lack of growth, or etching, may be false even where they agree. This model missed our pass mark against published processes (70% of each outcome right, and temperatures within 50 K, better than guessing their median and 75% in order). So did an earlier version, whose cases guided its changes. It ran at its own doses, on flat faces, and is fitted to no case, but wasn't built blind to any. Growth counted, self-limited or not, at any temperature that the paper tried, unless one foreign solid stayed favoured. The figures are rev-vdW-DF2's. Its new cases are too few for a pass. Of 6 processes that grew the metal, it grew it in 3, but all of those are just old cases with one more dose. In 6 that grew an oxide or a nitride, it grew no metal, but nothing else either. For 7 precursors, its temperatures of decomposition were a mean 219 K from the published ones (42% of the absolute temperature; +162 K with its sign), or 120 K (23%; +40 K) if their carbon can become graphite, against 85 K for guessing their median. Many of the published ones are only upper bounds, and one is disputed. On the old cases, which are no test of the changes, it grew the metal in 19 of the 24 that did (RPBE in 4, and rev-vdW-DF2 in 2 if every adsorbate crowds every other), and wrongly in 3 of the 11 that didn't. It was off by 78 K (16%; +58 K) in 18 lowest reported temperatures of growth, against 47 K for guessing, and by 267 K (50%; +255 K) in 8 of decomposition, or 126 K (24%; +37 K) with graphite, against 86 K. Temperatures outside 50 to 650 °C count as those ends, and without graphite 9 of the 15 precursors didn't decompose below 650 °C. Most of the processes that grew the metal burn the ligands of Ru, Rh or Ir, and none confirms the model's growth from a chloride, or of a silicide or an aluminide. The model also missed our pass mark on published processes for Co, Cu, Ni, Pt, W and four nitrides, with no silicide or aluminide among them. They were listed beforehand, but the model was then changed after runs on closely related cycles, and a few weren't calculated. In rev-vdW-DF2 it grew the metal in 13 of 15 that did (7 if every adsorbate crowds every other, and 4 in RPBE), though two of those were only a Cu precursor's own decomposition. The count stayed at 13 until more of nitrogen's steps were added, which made it 14, but that came after these results had been seen, so the gain is no test. It grew the metal in just 2 of 12 more that had been set aside as poorer tests. It grew a conducting nitride in 2 of 10 that did, and only from 450 °C. Of 28 that gave an oxide, another nitride or nothing, it wrongly grew the conductor in 11 (4 with that crowding), and nothing in 14. With O₂ or O₃ as the only co-reactant, all 12 processes of Co, Cu, Ni and W really gave oxides, but it gave the metal in 7. It was off by a mean 122 K (23% of the absolute temperature; +89 K with its sign) in 11 lowest reported temperatures of growth, most of all on the nitrides, against 79 K for guessing their median. In 11 temperatures of decomposition, many only bounds and none on Cu or Ni, it was off by 264 K (51%; +264 K), or 135 K (26%; +84 K) with graphite, against 66 K. Those figures count as 650 °C the 2 that didn't grow below that, and the 7 that didn't decompose (1 with graphite)."], "members": [{"member": "Rh(C2H4)2(acac)", "note": "None up to 923 K in RPBE. Perhaps lower in rev-vdW-DF2, r²SCAN+rVV10 and optB88-vdW. In the model all sites are alike, and each fragment and top has the best place that was found, so on this face every site can act as the step's edge, and the terraces have no paths of their own. The precursor's carbon has no sink in the model's main runs, so any that stays shuts the face, and limits the growth by assumption. A lack of deposition by the precursor alone, or a window's upper end, is therefore no sign that it's stable. In the other limit, if its carbon can also become graphite with no barrier, which may be too easy, the precursor alone first goes on depositing at 150 °C in rev-vdW-DF2. Only bare C atoms and chains become graphite, so any other fragments can jam the face, and delay that by over 100 K. Near or below the simulated amounts of C*, DFT's layers rebuild the face or react, so their saturation is unsure, and a real face may go on reacting.", "rev-vdW-DF2": 323.0, "r²SCAN+rVV10": 323.0, "optB88-vdW": 323.0}, {"member": "Rh(C2H4)2Cp", "note": "Perhaps lower in rev-vdW-DF2, r²SCAN+rVV10, optB88-vdW and RPBE. In the model all sites are alike, and each fragment and top has the best place that was found, so on this face every site can act as the step's edge, and the terraces have no paths of their own. As the precursor lands, a ligand already lets go of much of its hold on the metal, so its binding includes that, and its first barriers aren't those of the whole molecule. Whether a search finds such a form is partly chance, and can make similar precursors' binding differ by over 2 eV. The precursor's carbon has no sink in the model's main runs, so any that stays shuts the face, and limits the growth by assumption. A lack of deposition by the precursor alone, or a window's upper end, is therefore no sign that it's stable. In the other limit, if its carbon can also become graphite with no barrier, which may be too easy, the precursor alone first goes on depositing at 325 °C in rev-vdW-DF2. Only bare C atoms and chains become graphite, so any other fragments can jam the face, and delay that by over 100 K.", "rev-vdW-DF2": 323.0, "r²SCAN+rVV10": 323.0, "optB88-vdW": 323.0, "RPBE": 323.0}, {"member": "Rh(CH2CHCH2)(CO)2", "note": "Perhaps lower in rev-vdW-DF2, r²SCAN+rVV10, optB88-vdW and RPBE. In the model all sites are alike, and each fragment and top has the best place that was found, so on this face every site can act as the step's edge, and the terraces have no paths of their own. As the precursor lands, a ligand already lets go of much of its hold on the metal, so its binding includes that, and its first barriers aren't those of the whole molecule. Whether a search finds such a form is partly chance, and can make similar precursors' binding differ by over 2 eV. The precursor's carbon has no sink in the model's main runs, so any that stays shuts the face, and limits the growth by assumption. A lack of deposition by the precursor alone, or a window's upper end, is therefore no sign that it's stable. In the other limit, if its carbon can also become graphite with no barrier, which may be too easy, the precursor alone first goes on depositing at 200 °C in rev-vdW-DF2. Only bare C atoms and chains become graphite, so any other fragments can jam the face, and delay that by over 100 K.", "rev-vdW-DF2": 323.0, "r²SCAN+rVV10": 323.0, "optB88-vdW": 323.0, "RPBE": 323.0}, {"member": "Rh(CH2CHCH2)3", "note": "Perhaps lower in rev-vdW-DF2, r²SCAN+rVV10, optB88-vdW and RPBE. In the model all sites are alike, and each fragment and top has the best place that was found, so on this face every site can act as the step's edge, and the terraces have no paths of their own. As the precursor lands, a ligand already lets go of much of its hold on the metal, so its binding includes that, and its first barriers aren't those of the whole molecule. Whether a search finds such a form is partly chance, and can make similar precursors' binding differ by over 2 eV. The precursor's carbon has no sink in the model's main runs, so any that stays shuts the face, and limits the growth by assumption. A lack of deposition by the precursor alone, or a window's upper end, is therefore no sign that it's stable. In the other limit, if its carbon can also become graphite with no barrier, which may be too easy, the precursor alone first goes on depositing at 225 °C in rev-vdW-DF2. Only bare C atoms and chains become graphite, so any other fragments can jam the face, and delay that by over 100 K.", "rev-vdW-DF2": 323.0, "r²SCAN+rVV10": 323.0, "optB88-vdW": 323.0, "RPBE": 323.0}, {"member": "Rh(CH2CHCHCH2)Cp", "note": "Perhaps lower in rev-vdW-DF2, r²SCAN+rVV10 and optB88-vdW. In the model all sites are alike, and each fragment and top has the best place that was found, so on this face every site can act as the step's edge, and the terraces have no paths of their own. As the precursor lands, a ligand already lets go of much of its hold on the metal, so its binding includes that, and its first barriers aren't those of the whole molecule. Whether a search finds such a form is partly chance, and can make similar precursors' binding differ by over 2 eV. The precursor's carbon has no sink in the model's main runs, so any that stays shuts the face, and limits the growth by assumption. A lack of deposition by the precursor alone, or a window's upper end, is therefore no sign that it's stable. In the other limit, if its carbon can also become graphite with no barrier, which may be too easy, the precursor alone first goes on depositing at 325 °C in rev-vdW-DF2. Only bare C atoms and chains become graphite, so any other fragments can jam the face, and delay that by over 100 K.", "rev-vdW-DF2": 323.0, "r²SCAN+rVV10": 323.0, "optB88-vdW": 323.0, "RPBE": 348.0}, {"member": "Rh(EtCp)(chd)", "note": "Perhaps lower in rev-vdW-DF2, r²SCAN+rVV10, optB88-vdW and RPBE. In the model all sites are alike, and each fragment and top has the best place that was found, so on this face every site can act as the step's edge, and the terraces have no paths of their own. As the precursor lands, a ligand already lets go of much of its hold on the metal, so its binding includes that, and its first barriers aren't those of the whole molecule. Whether a search finds such a form is partly chance, and can make similar precursors' binding differ by over 2 eV. The precursor's carbon has no sink in the model's main runs, so any that stays shuts the face, and limits the growth by assumption. A lack of deposition by the precursor alone, or a window's upper end, is therefore no sign that it's stable. In the other limit, if its carbon can also become graphite with no barrier, which may be too easy, the precursor alone first goes on depositing at 275 °C in rev-vdW-DF2. Only bare C atoms and chains become graphite, so any other fragments can jam the face, and delay that by over 100 K.", "rev-vdW-DF2": 323.0, "r²SCAN+rVV10": 323.0, "optB88-vdW": 323.0, "RPBE": 323.0}, {"member": "Rh(EtCp)(cod)", "note": "None up to 923 K in RPBE. Perhaps lower in rev-vdW-DF2, r²SCAN+rVV10 and optB88-vdW. In the model all sites are alike, and each fragment and top has the best place that was found, so on this face every site can act as the step's edge, and the terraces have no paths of their own. As the precursor lands, a ligand already lets go of much of its hold on the metal, so its binding includes that, and its first barriers aren't those of the whole molecule. Whether a search finds such a form is partly chance, and can make similar precursors' binding differ by over 2 eV. The precursor's carbon has no sink in the model's main runs, so any that stays shuts the face, and limits the growth by assumption. A lack of deposition by the precursor alone, or a window's upper end, is therefore no sign that it's stable. In the other limit, if its carbon can also become graphite with no barrier, which may be too easy, the precursor alone first goes on depositing at 275 °C in rev-vdW-DF2. Only bare C atoms and chains become graphite, so any other fragments can jam the face, and delay that by over 100 K.", "rev-vdW-DF2": 323.0, "r²SCAN+rVV10": 323.0, "optB88-vdW": 323.0}, {"member": "Rh(MeCp)(chd)", "note": "Perhaps lower in rev-vdW-DF2, r²SCAN+rVV10, optB88-vdW and RPBE. At 600 °C in rev-vdW-DF2; 475 and 550 °C in optB88-vdW the deposit rises in step with the precursor's dose, though the precursor alone deposits almost nothing. That run has only the shared steps, and may crowd the precursor's own O, N or Si differently, so either result may be false. In the model all sites are alike, and each fragment and top has the best place that was found, so on this face every site can act as the step's edge, and the terraces have no paths of their own. As the precursor lands, a ligand already lets go of much of its hold on the metal, so its binding includes that, and its first barriers aren't those of the whole molecule. Whether a search finds such a form is partly chance, and can make similar precursors' binding differ by over 2 eV. The precursor's carbon has no sink in the model's main runs, so any that stays shuts the face, and limits the growth by assumption. A lack of deposition by the precursor alone, or a window's upper end, is therefore no sign that it's stable. In the other limit, if its carbon can also become graphite with no barrier, which may be too easy, the precursor alone first goes on depositing at 100 °C in rev-vdW-DF2. Only bare C atoms and chains become graphite, so any other fragments can jam the face, and delay that by over 100 K.", "rev-vdW-DF2": 323.0, "r²SCAN+rVV10": 323.0, "optB88-vdW": 323.0, "RPBE": 323.0}, {"member": "Rh(acac)(CO)2", "note": "Perhaps lower in rev-vdW-DF2, r²SCAN+rVV10, optB88-vdW and RPBE. In the model all sites are alike, and each fragment and top has the best place that was found, so on this face every site can act as the step's edge, and the terraces have no paths of their own. As the precursor lands, a ligand already lets go of much of its hold on the metal, so its binding includes that, and its first barriers aren't those of the whole molecule. Whether a search finds such a form is partly chance, and can make similar precursors' binding differ by over 2 eV. The precursor's carbon has no sink in the model's main runs, so any that stays shuts the face, and limits the growth by assumption. A lack of deposition by the precursor alone, or a window's upper end, is therefore no sign that it's stable. In the other limit, if its carbon can also become graphite with no barrier, which may be too easy, the precursor alone first goes on depositing at 125 °C in rev-vdW-DF2. Only bare C atoms and chains become graphite, so any other fragments can jam the face, and delay that by over 100 K. Near or below the simulated amounts of C*, DFT's layers rebuild the face or react, so their saturation is unsure, and a real face may go on reacting.", "rev-vdW-DF2": 323.0, "r²SCAN+rVV10": 323.0, "optB88-vdW": 323.0, "RPBE": 323.0}, {"member": "Rh(acac)(cod)", "note": "Perhaps lower in rev-vdW-DF2, r²SCAN+rVV10, optB88-vdW and RPBE. In the model all sites are alike, and each fragment and top has the best place that was found, so on this face every site can act as the step's edge, and the terraces have no paths of their own. As the precursor lands, a ligand already lets go of much of its hold on the metal, so its binding includes that, and its first barriers aren't those of the whole molecule. Whether a search finds such a form is partly chance, and can make similar precursors' binding differ by over 2 eV. The precursor's carbon has no sink in the model's main runs, so any that stays shuts the face, and limits the growth by assumption. A lack of deposition by the precursor alone, or a window's upper end, is therefore no sign that it's stable. In the other limit, if its carbon can also become graphite with no barrier, which may be too easy, the precursor alone first goes on depositing at 275 °C in rev-vdW-DF2. Only bare C atoms and chains become graphite, so any other fragments can jam the face, and delay that by over 100 K. Near or below the simulated amounts of C*, DFT's layers rebuild the face or react, so their saturation is unsure, and a real face may go on reacting.", "rev-vdW-DF2": 323.0, "r²SCAN+rVV10": 323.0, "optB88-vdW": 323.0, "RPBE": 323.0}, {"member": "Rh(acac)3", "note": "None up to 923 K in RPBE. Perhaps lower in rev-vdW-DF2, r²SCAN+rVV10 and optB88-vdW. In the model all sites are alike, and each fragment and top has the best place that was found, so on this face every site can act as the step's edge, and the terraces have no paths of their own. The precursor's carbon has no sink in the model's main runs, so any that stays shuts the face, and limits the growth by assumption. A lack of deposition by the precursor alone, or a window's upper end, is therefore no sign that it's stable. In the other limit, if its carbon can also become graphite with no barrier, which may be too easy, the precursor alone first goes on depositing at 200 °C in rev-vdW-DF2. Only bare C atoms and chains become graphite, so any other fragments can jam the face, and delay that by over 100 K. Near or below the simulated amounts of C*, DFT's layers rebuild the face or react, so their saturation is unsure, and a real face may go on reacting.", "rev-vdW-DF2": 323.0, "r²SCAN+rVV10": 323.0, "optB88-vdW": 323.0}, {"member": "Rh(cod)Cp", "note": "None up to 923 K in RPBE. Perhaps lower in rev-vdW-DF2, r²SCAN+rVV10 and optB88-vdW. In the model all sites are alike, and each fragment and top has the best place that was found, so on this face every site can act as the step's edge, and the terraces have no paths of their own. As the precursor lands, a ligand already lets go of much of its hold on the metal, so its binding includes that, and its first barriers aren't those of the whole molecule. Whether a search finds such a form is partly chance, and can make similar precursors' binding differ by over 2 eV. The precursor's carbon has no sink in the model's main runs, so any that stays shuts the face, and limits the growth by assumption. A lack of deposition by the precursor alone, or a window's upper end, is therefore no sign that it's stable. In the other limit, if its carbon can also become graphite with no barrier, which may be too easy, the precursor alone first goes on depositing at 300 °C in rev-vdW-DF2. Only bare C atoms and chains become graphite, so any other fragments can jam the face, and delay that by over 100 K.", "rev-vdW-DF2": 323.0, "r²SCAN+rVV10": 323.0, "optB88-vdW": 323.0}, {"member": "Rh(hfac)(CO)2", "note": "Perhaps lower in rev-vdW-DF2, r²SCAN+rVV10, optB88-vdW and RPBE. In the model all sites are alike, and each fragment and top has the best place that was found, so on this face every site can act as the step's edge, and the terraces have no paths of their own. As the precursor lands, a ligand already lets go of much of its hold on the metal, so its binding includes that, and its first barriers aren't those of the whole molecule. Whether a search finds such a form is partly chance, and can make similar precursors' binding differ by over 2 eV. The precursor's carbon has no sink in the model's main runs, so any that stays shuts the face, and limits the growth by assumption. A lack of deposition by the precursor alone, or a window's upper end, is therefore no sign that it's stable. In the other limit, if its carbon can also become graphite with no barrier, which may be too easy, the precursor alone still stops up to 650 °C in rev-vdW-DF2. Other residues, or fragments that don't reach bare C, can still shut the face, so that is no sign of stability either.", "rev-vdW-DF2": 323.0, "r²SCAN+rVV10": 323.0, "optB88-vdW": 323.0, "RPBE": 323.0}, {"member": "RhCp(CO)2", "note": "Perhaps lower in rev-vdW-DF2, r²SCAN+rVV10 and optB88-vdW. In the model all sites are alike, and each fragment and top has the best place that was found, so on this face every site can act as the step's edge, and the terraces have no paths of their own. As the precursor lands, a ligand already lets go of much of its hold on the metal, so its binding includes that, and its first barriers aren't those of the whole molecule. Whether a search finds such a form is partly chance, and can make similar precursors' binding differ by over 2 eV. The precursor's carbon has no sink in the model's main runs, so any that stays shuts the face, and limits the growth by assumption. A lack of deposition by the precursor alone, or a window's upper end, is therefore no sign that it's stable. In the other limit, if its carbon can also become graphite with no barrier, which may be too easy, the precursor alone first goes on depositing at 350 °C in rev-vdW-DF2. Only bare C atoms and chains become graphite, so any other fragments can jam the face, and delay that by over 100 K.", "rev-vdW-DF2": 323.0, "r²SCAN+rVV10": 323.0, "optB88-vdW": 323.0, "RPBE": 373.0}, {"member": "[RhCl(CO)2]2", "note": "None up to 923 K in rev-vdW-DF2, r²SCAN+rVV10, optB88-vdW and RPBE. In the model all sites are alike, and each fragment and top has the best place that was found, so on this face every site can act as the step's edge, and the terraces have no paths of their own. The precursor's carbon has no sink in the model's main runs, so any that stays shuts the face, and limits the growth by assumption. A lack of deposition by the precursor alone, or a window's upper end, is therefore no sign that it's stable. In the other limit, if its carbon can also become graphite with no barrier, which may be too easy, the precursor alone first goes on depositing at 175 °C in rev-vdW-DF2. Only bare C atoms and chains become graphite, so any other fragments can jam the face, and delay that by over 100 K. RhCl3 (which is assumed to be as volatile as RhI3) leaves as fast as its vapour pressure in the model allows at 475 to 575 °C in rev-vdW-DF2; 550 to 650 °C in r²SCAN+rVV10; 525 to 650 °C in optB88-vdW. That rate is an upper bound, and the pressure can be several powers of ten off, so any etching, onset or end of growth there is unsure."}], "agreement": {"margin": 25.0, "all methods but RPBE": {"on_each_member's_sign": {"agree": 14, "disagree": 0}, "on_each_pair's_order": {"agree": 0, "disagree": 0, "too_close_to_tell": 91}}, "all methods": {"on_each_member's_sign": {"agree": 14, "disagree": 0}, "on_each_pair's_order": {"agree": 0, "disagree": 0, "too_close_to_tell": 91}}, "r²SCAN+rVV10 against rev-vdW-DF2": {"on_each_member's_sign": {"agree": 14, "disagree": 0}, "on_each_pair's_order": {"agree": 0, "disagree": 0, "too_close_to_tell": 91}, "mean_difference": 0.0, "mean_absolute_difference_as_percent_of_the_mean_size": 0.0, "mean_absolute_difference_in_changes_between_members_as_percent_of_their_mean_size": null}, "optB88-vdW against rev-vdW-DF2": {"on_each_member's_sign": {"agree": 14, "disagree": 0}, "on_each_pair's_order": {"agree": 0, "disagree": 0, "too_close_to_tell": 91}, "mean_difference": 0.0, "mean_absolute_difference_as_percent_of_the_mean_size": 0.0, "mean_absolute_difference_in_changes_between_members_as_percent_of_their_mean_size": null}, "RPBE against rev-vdW-DF2": {"on_each_member's_sign": {"agree": 10, "disagree": 0}, "on_each_pair's_order": {"agree": 0, "disagree": 0, "too_close_to_tell": 45}, "mean_difference": 7.5, "mean_absolute_difference_as_percent_of_the_mean_size": 2.3, "mean_absolute_difference_in_changes_between_members_as_percent_of_their_mean_size": null}}}, {"quantity": "the lowest temperature at which the precursor by itself goes on depositing if its carbon can also become graphite with no barrier, in K", "methods_and_checks": ["Our own mean-field simulations of thermal ALD on one face of the film, every 25 °C from 50 to 650 °C, with rate constants from plane-wave DFT: rev-vdW-DF2's structures and vibrations, and each functional's single points. Doses are 10 Pa of the precursor for 2 s and 100 Pa of each co-reactant for 10 s. optB88-vdW is close kin to rev-vdW-DF2, and RPBE has no dispersion, which can give a molecule a false barrier to landing. The model has only the film's own surface and buries free carbon only where a quantity says so, so it can miss the decomposition that ends a real window. It assumes that by-products never return, so that an uphill cycle can run, that a dose of Si or B limits itself, and that just one layer of a compound film can react in a cycle, and mixes freely. It also assumes that H and a co-reactant's own species don't crowd the precursor's, though in DFT's layers they do. Many windows rest on that, so a note gives rev-vdW-DF2's value with shared crowding where it differs. Each cycle has its own list of steps, whose choice can change a carbon-bearing precursor's growth hundreds of times, and decide whether there is any. A full layer can jam, since a step's products need their whole size in it, which can give a false lack of growth. Growth can be very sensitive to those sizes: making one residue 7% smaller cut one cycle's a hundredfold, and giving fragments that differ only in H their own sizes, in place of one, moved some onsets by over 200 K, in several functionals alike. Growth counts as the film's where it's near its composition, the precursor doesn't go on depositing with its residues, and no one foreign solid stays favoured, with over one atom a nm² of its foreign elements on the face, through all the doses (in unlimited growth, the precursor's) of the last cycle, or of most of the last ones where they swing. One usually is after some dose, so a real film may be impure. Growth doesn't count as self-limited where a longer dose of the precursor, or of a co-reactant with Al or Zn, was found to raise the deposit steeply, to several layers. All four functionals put every checked deposition from a halide, a carbonyl or RuO4 too far uphill, by about half of its enthalpy's mean size, so a lack of growth, or etching, may be false even where they agree. This model missed our pass mark against published processes (70% of each outcome right, and temperatures within 50 K, better than guessing their median and 75% in order). So did an earlier version, whose cases guided its changes. It ran at its own doses, on flat faces, and is fitted to no case, but wasn't built blind to any. Growth counted, self-limited or not, at any temperature that the paper tried, unless one foreign solid stayed favoured. The figures are rev-vdW-DF2's. Its new cases are too few for a pass. Of 6 processes that grew the metal, it grew it in 3, but all of those are just old cases with one more dose. In 6 that grew an oxide or a nitride, it grew no metal, but nothing else either. For 7 precursors, its temperatures of decomposition were a mean 219 K from the published ones (42% of the absolute temperature; +162 K with its sign), or 120 K (23%; +40 K) if their carbon can become graphite, against 85 K for guessing their median. Many of the published ones are only upper bounds, and one is disputed. On the old cases, which are no test of the changes, it grew the metal in 19 of the 24 that did (RPBE in 4, and rev-vdW-DF2 in 2 if every adsorbate crowds every other), and wrongly in 3 of the 11 that didn't. It was off by 78 K (16%; +58 K) in 18 lowest reported temperatures of growth, against 47 K for guessing, and by 267 K (50%; +255 K) in 8 of decomposition, or 126 K (24%; +37 K) with graphite, against 86 K. Temperatures outside 50 to 650 °C count as those ends, and without graphite 9 of the 15 precursors didn't decompose below 650 °C. Most of the processes that grew the metal burn the ligands of Ru, Rh or Ir, and none confirms the model's growth from a chloride, or of a silicide or an aluminide. The model also missed our pass mark on published processes for Co, Cu, Ni, Pt, W and four nitrides, with no silicide or aluminide among them. They were listed beforehand, but the model was then changed after runs on closely related cycles, and a few weren't calculated. In rev-vdW-DF2 it grew the metal in 13 of 15 that did (7 if every adsorbate crowds every other, and 4 in RPBE), though two of those were only a Cu precursor's own decomposition. The count stayed at 13 until more of nitrogen's steps were added, which made it 14, but that came after these results had been seen, so the gain is no test. It grew the metal in just 2 of 12 more that had been set aside as poorer tests. It grew a conducting nitride in 2 of 10 that did, and only from 450 °C. Of 28 that gave an oxide, another nitride or nothing, it wrongly grew the conductor in 11 (4 with that crowding), and nothing in 14. With O₂ or O₃ as the only co-reactant, all 12 processes of Co, Cu, Ni and W really gave oxides, but it gave the metal in 7. It was off by a mean 122 K (23% of the absolute temperature; +89 K with its sign) in 11 lowest reported temperatures of growth, most of all on the nitrides, against 79 K for guessing their median. In 11 temperatures of decomposition, many only bounds and none on Cu or Ni, it was off by 264 K (51%; +264 K), or 135 K (26%; +84 K) with graphite, against 66 K. Those figures count as 650 °C the 2 that didn't grow below that, and the 7 that didn't decompose (1 with graphite)."], "members": [{"member": "Rh(C2H4)2(acac)", "note": "No temperature can be given in RPBE. In the model all sites are alike, and each fragment and top has the best place that was found, so on this face every site can act as the step's edge, and the terraces have no paths of their own. The precursor's carbon has no sink in the model's main runs, so any that stays shuts the face, and limits the growth by assumption. A lack of deposition by the precursor alone, or a window's upper end, is therefore no sign that it's stable. In the other limit, if its carbon can also become graphite with no barrier, which may be too easy, the precursor alone first goes on depositing at 150 °C in rev-vdW-DF2. Only bare C atoms and chains become graphite, so any other fragments can jam the face, and delay that by over 100 K. Near or below the simulated amounts of C*, DFT's layers rebuild the face or react, so their saturation is unsure, and a real face may go on reacting.", "rev-vdW-DF2": 423.0, "r²SCAN+rVV10": 448.0, "optB88-vdW": 423.0}, {"member": "Rh(C2H4)2Cp", "note": "With shared crowding, 473 K. In the model all sites are alike, and each fragment and top has the best place that was found, so on this face every site can act as the step's edge, and the terraces have no paths of their own. As the precursor lands, a ligand already lets go of much of its hold on the metal, so its binding includes that, and its first barriers aren't those of the whole molecule. Whether a search finds such a form is partly chance, and can make similar precursors' binding differ by over 2 eV. The precursor's carbon has no sink in the model's main runs, so any that stays shuts the face, and limits the growth by assumption. A lack of deposition by the precursor alone, or a window's upper end, is therefore no sign that it's stable. In the other limit, if its carbon can also become graphite with no barrier, which may be too easy, the precursor alone first goes on depositing at 325 °C in rev-vdW-DF2. Only bare C atoms and chains become graphite, so any other fragments can jam the face, and delay that by over 100 K.", "rev-vdW-DF2": 598.0, "r²SCAN+rVV10": 648.0, "optB88-vdW": 623.0, "RPBE": 448.0}, {"member": "Rh(CH2CHCH2)(CO)2", "note": "In the model all sites are alike, and each fragment and top has the best place that was found, so on this face every site can act as the step's edge, and the terraces have no paths of their own. As the precursor lands, a ligand already lets go of much of its hold on the metal, so its binding includes that, and its first barriers aren't those of the whole molecule. Whether a search finds such a form is partly chance, and can make similar precursors' binding differ by over 2 eV. The precursor's carbon has no sink in the model's main runs, so any that stays shuts the face, and limits the growth by assumption. A lack of deposition by the precursor alone, or a window's upper end, is therefore no sign that it's stable. In the other limit, if its carbon can also become graphite with no barrier, which may be too easy, the precursor alone first goes on depositing at 200 °C in rev-vdW-DF2. Only bare C atoms and chains become graphite, so any other fragments can jam the face, and delay that by over 100 K.", "rev-vdW-DF2": 473.0, "r²SCAN+rVV10": 473.0, "optB88-vdW": 498.0, "RPBE": 448.0}, {"member": "Rh(CH2CHCH2)3", "note": "In the model all sites are alike, and each fragment and top has the best place that was found, so on this face every site can act as the step's edge, and the terraces have no paths of their own. As the precursor lands, a ligand already lets go of much of its hold on the metal, so its binding includes that, and its first barriers aren't those of the whole molecule. Whether a search finds such a form is partly chance, and can make similar precursors' binding differ by over 2 eV. The precursor's carbon has no sink in the model's main runs, so any that stays shuts the face, and limits the growth by assumption. A lack of deposition by the precursor alone, or a window's upper end, is therefore no sign that it's stable. In the other limit, if its carbon can also become graphite with no barrier, which may be too easy, the precursor alone first goes on depositing at 225 °C in rev-vdW-DF2. Only bare C atoms and chains become graphite, so any other fragments can jam the face, and delay that by over 100 K.", "rev-vdW-DF2": 498.0, "r²SCAN+rVV10": 498.0, "optB88-vdW": 523.0, "RPBE": 473.0}, {"member": "Rh(CH2CHCHCH2)Cp", "note": "With shared crowding, 473 K. In the model all sites are alike, and each fragment and top has the best place that was found, so on this face every site can act as the step's edge, and the terraces have no paths of their own. As the precursor lands, a ligand already lets go of much of its hold on the metal, so its binding includes that, and its first barriers aren't those of the whole molecule. Whether a search finds such a form is partly chance, and can make similar precursors' binding differ by over 2 eV. The precursor's carbon has no sink in the model's main runs, so any that stays shuts the face, and limits the growth by assumption. A lack of deposition by the precursor alone, or a window's upper end, is therefore no sign that it's stable. In the other limit, if its carbon can also become graphite with no barrier, which may be too easy, the precursor alone first goes on depositing at 325 °C in rev-vdW-DF2. Only bare C atoms and chains become graphite, so any other fragments can jam the face, and delay that by over 100 K.", "rev-vdW-DF2": 598.0, "r²SCAN+rVV10": 648.0, "optB88-vdW": 623.0, "RPBE": 523.0}, {"member": "Rh(EtCp)(chd)", "note": "Perhaps lower in RPBE. In the model all sites are alike, and each fragment and top has the best place that was found, so on this face every site can act as the step's edge, and the terraces have no paths of their own. As the precursor lands, a ligand already lets go of much of its hold on the metal, so its binding includes that, and its first barriers aren't those of the whole molecule. Whether a search finds such a form is partly chance, and can make similar precursors' binding differ by over 2 eV. The precursor's carbon has no sink in the model's main runs, so any that stays shuts the face, and limits the growth by assumption. A lack of deposition by the precursor alone, or a window's upper end, is therefore no sign that it's stable. In the other limit, if its carbon can also become graphite with no barrier, which may be too easy, the precursor alone first goes on depositing at 275 °C in rev-vdW-DF2. Only bare C atoms and chains become graphite, so any other fragments can jam the face, and delay that by over 100 K.", "rev-vdW-DF2": 548.0, "r²SCAN+rVV10": 573.0, "optB88-vdW": 548.0, "RPBE": 323.0}, {"member": "Rh(EtCp)(cod)", "note": "No temperature can be given in RPBE. In the model all sites are alike, and each fragment and top has the best place that was found, so on this face every site can act as the step's edge, and the terraces have no paths of their own. As the precursor lands, a ligand already lets go of much of its hold on the metal, so its binding includes that, and its first barriers aren't those of the whole molecule. Whether a search finds such a form is partly chance, and can make similar precursors' binding differ by over 2 eV. The precursor's carbon has no sink in the model's main runs, so any that stays shuts the face, and limits the growth by assumption. A lack of deposition by the precursor alone, or a window's upper end, is therefore no sign that it's stable. In the other limit, if its carbon can also become graphite with no barrier, which may be too easy, the precursor alone first goes on depositing at 275 °C in rev-vdW-DF2. Only bare C atoms and chains become graphite, so any other fragments can jam the face, and delay that by over 100 K.", "rev-vdW-DF2": 548.0, "r²SCAN+rVV10": 573.0, "optB88-vdW": 548.0}, {"member": "Rh(MeCp)(chd)", "note": "No temperature can be given in RPBE. Perhaps lower in optB88-vdW. With shared crowding, 323 K. At 600 °C in rev-vdW-DF2; 475 and 550 °C in optB88-vdW the deposit rises in step with the precursor's dose, though the precursor alone deposits almost nothing. That run has only the shared steps, and may crowd the precursor's own O, N or Si differently, so either result may be false. In the model all sites are alike, and each fragment and top has the best place that was found, so on this face every site can act as the step's edge, and the terraces have no paths of their own. As the precursor lands, a ligand already lets go of much of its hold on the metal, so its binding includes that, and its first barriers aren't those of the whole molecule. Whether a search finds such a form is partly chance, and can make similar precursors' binding differ by over 2 eV. The precursor's carbon has no sink in the model's main runs, so any that stays shuts the face, and limits the growth by assumption. A lack of deposition by the precursor alone, or a window's upper end, is therefore no sign that it's stable. In the other limit, if its carbon can also become graphite with no barrier, which may be too easy, the precursor alone first goes on depositing at 100 °C in rev-vdW-DF2. Only bare C atoms and chains become graphite, so any other fragments can jam the face, and delay that by over 100 K.", "rev-vdW-DF2": 373.0, "r²SCAN+rVV10": 548.0, "optB88-vdW": 323.0}, {"member": "Rh(acac)(CO)2", "note": "In the model all sites are alike, and each fragment and top has the best place that was found, so on this face every site can act as the step's edge, and the terraces have no paths of their own. As the precursor lands, a ligand already lets go of much of its hold on the metal, so its binding includes that, and its first barriers aren't those of the whole molecule. Whether a search finds such a form is partly chance, and can make similar precursors' binding differ by over 2 eV. The precursor's carbon has no sink in the model's main runs, so any that stays shuts the face, and limits the growth by assumption. A lack of deposition by the precursor alone, or a window's upper end, is therefore no sign that it's stable. In the other limit, if its carbon can also become graphite with no barrier, which may be too easy, the precursor alone first goes on depositing at 125 °C in rev-vdW-DF2. Only bare C atoms and chains become graphite, so any other fragments can jam the face, and delay that by over 100 K. Near or below the simulated amounts of C*, DFT's layers rebuild the face or react, so their saturation is unsure, and a real face may go on reacting.", "rev-vdW-DF2": 398.0, "r²SCAN+rVV10": 423.0, "optB88-vdW": 423.0, "RPBE": 398.0}, {"member": "Rh(acac)(cod)", "note": "No temperature can be given in RPBE. In the model all sites are alike, and each fragment and top has the best place that was found, so on this face every site can act as the step's edge, and the terraces have no paths of their own. As the precursor lands, a ligand already lets go of much of its hold on the metal, so its binding includes that, and its first barriers aren't those of the whole molecule. Whether a search finds such a form is partly chance, and can make similar precursors' binding differ by over 2 eV. The precursor's carbon has no sink in the model's main runs, so any that stays shuts the face, and limits the growth by assumption. A lack of deposition by the precursor alone, or a window's upper end, is therefore no sign that it's stable. In the other limit, if its carbon can also become graphite with no barrier, which may be too easy, the precursor alone first goes on depositing at 275 °C in rev-vdW-DF2. Only bare C atoms and chains become graphite, so any other fragments can jam the face, and delay that by over 100 K. Near or below the simulated amounts of C*, DFT's layers rebuild the face or react, so their saturation is unsure, and a real face may go on reacting.", "rev-vdW-DF2": 548.0, "r²SCAN+rVV10": 623.0, "optB88-vdW": 523.0}, {"member": "Rh(acac)3", "note": "No temperature can be given in RPBE. In the model all sites are alike, and each fragment and top has the best place that was found, so on this face every site can act as the step's edge, and the terraces have no paths of their own. The precursor's carbon has no sink in the model's main runs, so any that stays shuts the face, and limits the growth by assumption. A lack of deposition by the precursor alone, or a window's upper end, is therefore no sign that it's stable. In the other limit, if its carbon can also become graphite with no barrier, which may be too easy, the precursor alone first goes on depositing at 200 °C in rev-vdW-DF2. Only bare C atoms and chains become graphite, so any other fragments can jam the face, and delay that by over 100 K. Near or below the simulated amounts of C*, DFT's layers rebuild the face or react, so their saturation is unsure, and a real face may go on reacting.", "rev-vdW-DF2": 473.0, "r²SCAN+rVV10": 523.0, "optB88-vdW": 473.0}, {"member": "Rh(cod)Cp", "note": "No temperature can be given in RPBE. With shared crowding, 598 K. In the model all sites are alike, and each fragment and top has the best place that was found, so on this face every site can act as the step's edge, and the terraces have no paths of their own. As the precursor lands, a ligand already lets go of much of its hold on the metal, so its binding includes that, and its first barriers aren't those of the whole molecule. Whether a search finds such a form is partly chance, and can make similar precursors' binding differ by over 2 eV. The precursor's carbon has no sink in the model's main runs, so any that stays shuts the face, and limits the growth by assumption. A lack of deposition by the precursor alone, or a window's upper end, is therefore no sign that it's stable. In the other limit, if its carbon can also become graphite with no barrier, which may be too easy, the precursor alone first goes on depositing at 300 °C in rev-vdW-DF2. Only bare C atoms and chains become graphite, so any other fragments can jam the face, and delay that by over 100 K.", "rev-vdW-DF2": 573.0, "r²SCAN+rVV10": 623.0, "optB88-vdW": 598.0}, {"member": "Rh(hfac)(CO)2", "note": "No temperature can be given in rev-vdW-DF2, optB88-vdW and RPBE. In the model all sites are alike, and each fragment and top has the best place that was found, so on this face every site can act as the step's edge, and the terraces have no paths of their own. As the precursor lands, a ligand already lets go of much of its hold on the metal, so its binding includes that, and its first barriers aren't those of the whole molecule. Whether a search finds such a form is partly chance, and can make similar precursors' binding differ by over 2 eV. The precursor's carbon has no sink in the model's main runs, so any that stays shuts the face, and limits the growth by assumption. A lack of deposition by the precursor alone, or a window's upper end, is therefore no sign that it's stable. In the other limit, if its carbon can also become graphite with no barrier, which may be too easy, the precursor alone still stops up to 650 °C in rev-vdW-DF2. Other residues, or fragments that don't reach bare C, can still shut the face, so that is no sign of stability either.", "r²SCAN+rVV10": 923.0}, {"member": "RhCp(CO)2", "note": "With shared crowding, 498 K. In the model all sites are alike, and each fragment and top has the best place that was found, so on this face every site can act as the step's edge, and the terraces have no paths of their own. As the precursor lands, a ligand already lets go of much of its hold on the metal, so its binding includes that, and its first barriers aren't those of the whole molecule. Whether a search finds such a form is partly chance, and can make similar precursors' binding differ by over 2 eV. The precursor's carbon has no sink in the model's main runs, so any that stays shuts the face, and limits the growth by assumption. A lack of deposition by the precursor alone, or a window's upper end, is therefore no sign that it's stable. In the other limit, if its carbon can also become graphite with no barrier, which may be too easy, the precursor alone first goes on depositing at 350 °C in rev-vdW-DF2. Only bare C atoms and chains become graphite, so any other fragments can jam the face, and delay that by over 100 K.", "rev-vdW-DF2": 623.0, "r²SCAN+rVV10": 673.0, "optB88-vdW": 623.0, "RPBE": 573.0}, {"member": "[RhCl(CO)2]2", "note": "In the model all sites are alike, and each fragment and top has the best place that was found, so on this face every site can act as the step's edge, and the terraces have no paths of their own. The precursor's carbon has no sink in the model's main runs, so any that stays shuts the face, and limits the growth by assumption. A lack of deposition by the precursor alone, or a window's upper end, is therefore no sign that it's stable. In the other limit, if its carbon can also become graphite with no barrier, which may be too easy, the precursor alone first goes on depositing at 175 °C in rev-vdW-DF2. Only bare C atoms and chains become graphite, so any other fragments can jam the face, and delay that by over 100 K. RhCl3 (which is assumed to be as volatile as RhI3) leaves as fast as its vapour pressure in the model allows at 475 to 575 °C in rev-vdW-DF2; 550 to 650 °C in r²SCAN+rVV10; 525 to 650 °C in optB88-vdW. That rate is an upper bound, and the pressure can be several powers of ten off, so any etching, onset or end of growth there is unsure.", "rev-vdW-DF2": 448.0, "r²SCAN+rVV10": 498.0, "optB88-vdW": 473.0, "RPBE": 423.0}], "agreement": {"margin": 25.0, "all methods but RPBE": {"on_each_member's_sign": {"agree": 14, "disagree": 0}, "on_each_pair's_order": {"agree": 56, "disagree": 5, "too_close_to_tell": 30}}, "all methods": {"on_each_member's_sign": {"agree": 14, "disagree": 0}, "on_each_pair's_order": {"agree": 49, "disagree": 9, "too_close_to_tell": 33}}, "rev-vdW-DF2 against r²SCAN+rVV10": {"on_each_member's_sign": {"agree": 14, "disagree": 0}, "on_each_pair's_order": {"agree": 61, "disagree": 4, "too_close_to_tell": 26}, "mean_difference": -46.4, "mean_absolute_difference_as_percent_of_the_mean_size": 8.4, "mean_absolute_difference_in_changes_between_members_as_percent_of_their_mean_size": 42.5}, "optB88-vdW against r²SCAN+rVV10": {"on_each_member's_sign": {"agree": 14, "disagree": 0}, "on_each_pair's_order": {"agree": 59, "disagree": 5, "too_close_to_tell": 27}, "mean_difference": -39.3, "mean_absolute_difference_as_percent_of_the_mean_size": 8.4, "mean_absolute_difference_in_changes_between_members_as_percent_of_their_mean_size": 60.3}, "RPBE against r²SCAN+rVV10": {"on_each_member's_sign": {"agree": 8, "disagree": 0}, "on_each_pair's_order": {"agree": 14, "disagree": 4, "too_close_to_tell": 10}, "mean_difference": -103.0, "mean_absolute_difference_as_percent_of_the_mean_size": 18.6, "mean_absolute_difference_in_changes_between_members_as_percent_of_their_mean_size": 88.1}}}, {"quantity": "the width of the film's window of self-limited growth up to 400 °C, in K (25 for each temperature in it)", "methods_and_checks": ["Our own mean-field simulations of thermal ALD on one face of the film, every 25 °C from 50 to 650 °C, with rate constants from plane-wave DFT: rev-vdW-DF2's structures and vibrations, and each functional's single points. Doses are 10 Pa of the precursor for 2 s and 100 Pa of each co-reactant for 10 s. optB88-vdW is close kin to rev-vdW-DF2, and RPBE has no dispersion, which can give a molecule a false barrier to landing. The model has only the film's own surface and buries free carbon only where a quantity says so, so it can miss the decomposition that ends a real window. It assumes that by-products never return, so that an uphill cycle can run, that a dose of Si or B limits itself, and that just one layer of a compound film can react in a cycle, and mixes freely. It also assumes that H and a co-reactant's own species don't crowd the precursor's, though in DFT's layers they do. Many windows rest on that, so a note gives rev-vdW-DF2's value with shared crowding where it differs. Each cycle has its own list of steps, whose choice can change a carbon-bearing precursor's growth hundreds of times, and decide whether there is any. A full layer can jam, since a step's products need their whole size in it, which can give a false lack of growth. Growth can be very sensitive to those sizes: making one residue 7% smaller cut one cycle's a hundredfold, and giving fragments that differ only in H their own sizes, in place of one, moved some onsets by over 200 K, in several functionals alike. Growth counts as the film's where it's near its composition, the precursor doesn't go on depositing with its residues, and no one foreign solid stays favoured, with over one atom a nm² of its foreign elements on the face, through all the doses (in unlimited growth, the precursor's) of the last cycle, or of most of the last ones where they swing. One usually is after some dose, so a real film may be impure. Growth doesn't count as self-limited where a longer dose of the precursor, or of a co-reactant with Al or Zn, was found to raise the deposit steeply, to several layers. All four functionals put every checked deposition from a halide, a carbonyl or RuO4 too far uphill, by about half of its enthalpy's mean size, so a lack of growth, or etching, may be false even where they agree. This model missed our pass mark against published processes (70% of each outcome right, and temperatures within 50 K, better than guessing their median and 75% in order). So did an earlier version, whose cases guided its changes. It ran at its own doses, on flat faces, and is fitted to no case, but wasn't built blind to any. Growth counted, self-limited or not, at any temperature that the paper tried, unless one foreign solid stayed favoured. The figures are rev-vdW-DF2's. Its new cases are too few for a pass. Of 6 processes that grew the metal, it grew it in 3, but all of those are just old cases with one more dose. In 6 that grew an oxide or a nitride, it grew no metal, but nothing else either. For 7 precursors, its temperatures of decomposition were a mean 219 K from the published ones (42% of the absolute temperature; +162 K with its sign), or 120 K (23%; +40 K) if their carbon can become graphite, against 85 K for guessing their median. Many of the published ones are only upper bounds, and one is disputed. On the old cases, which are no test of the changes, it grew the metal in 19 of the 24 that did (RPBE in 4, and rev-vdW-DF2 in 2 if every adsorbate crowds every other), and wrongly in 3 of the 11 that didn't. It was off by 78 K (16%; +58 K) in 18 lowest reported temperatures of growth, against 47 K for guessing, and by 267 K (50%; +255 K) in 8 of decomposition, or 126 K (24%; +37 K) with graphite, against 86 K. Temperatures outside 50 to 650 °C count as those ends, and without graphite 9 of the 15 precursors didn't decompose below 650 °C. Most of the processes that grew the metal burn the ligands of Ru, Rh or Ir, and none confirms the model's growth from a chloride, or of a silicide or an aluminide. The model also missed our pass mark on published processes for Co, Cu, Ni, Pt, W and four nitrides, with no silicide or aluminide among them. They were listed beforehand, but the model was then changed after runs on closely related cycles, and a few weren't calculated. In rev-vdW-DF2 it grew the metal in 13 of 15 that did (7 if every adsorbate crowds every other, and 4 in RPBE), though two of those were only a Cu precursor's own decomposition. The count stayed at 13 until more of nitrogen's steps were added, which made it 14, but that came after these results had been seen, so the gain is no test. It grew the metal in just 2 of 12 more that had been set aside as poorer tests. It grew a conducting nitride in 2 of 10 that did, and only from 450 °C. Of 28 that gave an oxide, another nitride or nothing, it wrongly grew the conductor in 11 (4 with that crowding), and nothing in 14. With O₂ or O₃ as the only co-reactant, all 12 processes of Co, Cu, Ni and W really gave oxides, but it gave the metal in 7. It was off by a mean 122 K (23% of the absolute temperature; +89 K with its sign) in 11 lowest reported temperatures of growth, most of all on the nitrides, against 79 K for guessing their median. In 11 temperatures of decomposition, many only bounds and none on Cu or Ni, it was off by 264 K (51%; +264 K), or 135 K (26%; +84 K) with graphite, against 66 K. Those figures count as 650 °C the 2 that didn't grow below that, and the 7 that didn't decompose (1 with graphite)."], "members": [{"member": "Rh(C2H4)2(acac)", "note": "In the model all sites are alike, and each fragment and top has the best place that was found, so on this face every site can act as the step's edge, and the terraces have no paths of their own. The precursor's carbon has no sink in the model's main runs, so any that stays shuts the face, and limits the growth by assumption. A lack of deposition by the precursor alone, or a window's upper end, is therefore no sign that it's stable. In the other limit, if its carbon can also become graphite with no barrier, which may be too easy, the precursor alone first goes on depositing at 150 °C in rev-vdW-DF2. Only bare C atoms and chains become graphite, so any other fragments can jam the face, and delay that by over 100 K. Near or below the simulated amounts of C*, DFT's layers rebuild the face or react, so their saturation is unsure, and a real face may go on reacting.", "rev-vdW-DF2": 0.0, "r²SCAN+rVV10": 0.0, "optB88-vdW": 0.0, "RPBE": 0.0}, {"member": "Rh(C2H4)2Cp", "note": "In the model all sites are alike, and each fragment and top has the best place that was found, so on this face every site can act as the step's edge, and the terraces have no paths of their own. As the precursor lands, a ligand already lets go of much of its hold on the metal, so its binding includes that, and its first barriers aren't those of the whole molecule. Whether a search finds such a form is partly chance, and can make similar precursors' binding differ by over 2 eV. The precursor's carbon has no sink in the model's main runs, so any that stays shuts the face, and limits the growth by assumption. A lack of deposition by the precursor alone, or a window's upper end, is therefore no sign that it's stable. In the other limit, if its carbon can also become graphite with no barrier, which may be too easy, the precursor alone first goes on depositing at 325 °C in rev-vdW-DF2. Only bare C atoms and chains become graphite, so any other fragments can jam the face, and delay that by over 100 K.", "rev-vdW-DF2": 0.0, "r²SCAN+rVV10": 0.0, "optB88-vdW": 0.0, "RPBE": 0.0}, {"member": "Rh(CH2CHCH2)(CO)2", "note": "In the model all sites are alike, and each fragment and top has the best place that was found, so on this face every site can act as the step's edge, and the terraces have no paths of their own. As the precursor lands, a ligand already lets go of much of its hold on the metal, so its binding includes that, and its first barriers aren't those of the whole molecule. Whether a search finds such a form is partly chance, and can make similar precursors' binding differ by over 2 eV. The precursor's carbon has no sink in the model's main runs, so any that stays shuts the face, and limits the growth by assumption. A lack of deposition by the precursor alone, or a window's upper end, is therefore no sign that it's stable. In the other limit, if its carbon can also become graphite with no barrier, which may be too easy, the precursor alone first goes on depositing at 200 °C in rev-vdW-DF2. Only bare C atoms and chains become graphite, so any other fragments can jam the face, and delay that by over 100 K.", "rev-vdW-DF2": 0.0, "r²SCAN+rVV10": 0.0, "optB88-vdW": 0.0, "RPBE": 0.0}, {"member": "Rh(CH2CHCH2)3", "note": "In the model all sites are alike, and each fragment and top has the best place that was found, so on this face every site can act as the step's edge, and the terraces have no paths of their own. As the precursor lands, a ligand already lets go of much of its hold on the metal, so its binding includes that, and its first barriers aren't those of the whole molecule. Whether a search finds such a form is partly chance, and can make similar precursors' binding differ by over 2 eV. The precursor's carbon has no sink in the model's main runs, so any that stays shuts the face, and limits the growth by assumption. A lack of deposition by the precursor alone, or a window's upper end, is therefore no sign that it's stable. In the other limit, if its carbon can also become graphite with no barrier, which may be too easy, the precursor alone first goes on depositing at 225 °C in rev-vdW-DF2. Only bare C atoms and chains become graphite, so any other fragments can jam the face, and delay that by over 100 K.", "rev-vdW-DF2": 0.0, "r²SCAN+rVV10": 0.0, "optB88-vdW": 0.0, "RPBE": 0.0}, {"member": "Rh(CH2CHCHCH2)Cp", "note": "In the model all sites are alike, and each fragment and top has the best place that was found, so on this face every site can act as the step's edge, and the terraces have no paths of their own. As the precursor lands, a ligand already lets go of much of its hold on the metal, so its binding includes that, and its first barriers aren't those of the whole molecule. Whether a search finds such a form is partly chance, and can make similar precursors' binding differ by over 2 eV. The precursor's carbon has no sink in the model's main runs, so any that stays shuts the face, and limits the growth by assumption. A lack of deposition by the precursor alone, or a window's upper end, is therefore no sign that it's stable. In the other limit, if its carbon can also become graphite with no barrier, which may be too easy, the precursor alone first goes on depositing at 325 °C in rev-vdW-DF2. Only bare C atoms and chains become graphite, so any other fragments can jam the face, and delay that by over 100 K.", "rev-vdW-DF2": 0.0, "r²SCAN+rVV10": 0.0, "optB88-vdW": 0.0, "RPBE": 0.0}, {"member": "Rh(EtCp)(chd)", "note": "In the model all sites are alike, and each fragment and top has the best place that was found, so on this face every site can act as the step's edge, and the terraces have no paths of their own. As the precursor lands, a ligand already lets go of much of its hold on the metal, so its binding includes that, and its first barriers aren't those of the whole molecule. Whether a search finds such a form is partly chance, and can make similar precursors' binding differ by over 2 eV. The precursor's carbon has no sink in the model's main runs, so any that stays shuts the face, and limits the growth by assumption. A lack of deposition by the precursor alone, or a window's upper end, is therefore no sign that it's stable. In the other limit, if its carbon can also become graphite with no barrier, which may be too easy, the precursor alone first goes on depositing at 275 °C in rev-vdW-DF2. Only bare C atoms and chains become graphite, so any other fragments can jam the face, and delay that by over 100 K. Growth counts as self-limited at 425 to 650 °C in RPBE, though it's unlimited at a lower temperature. Only thresholds tell the two apart, so it may still rise in step with the dose. ", "rev-vdW-DF2": 0.0, "r²SCAN+rVV10": 0.0, "optB88-vdW": 0.0, "RPBE": 0.0}, {"member": "Rh(EtCp)(cod)", "note": "In the model all sites are alike, and each fragment and top has the best place that was found, so on this face every site can act as the step's edge, and the terraces have no paths of their own. As the precursor lands, a ligand already lets go of much of its hold on the metal, so its binding includes that, and its first barriers aren't those of the whole molecule. Whether a search finds such a form is partly chance, and can make similar precursors' binding differ by over 2 eV. The precursor's carbon has no sink in the model's main runs, so any that stays shuts the face, and limits the growth by assumption. A lack of deposition by the precursor alone, or a window's upper end, is therefore no sign that it's stable. In the other limit, if its carbon can also become graphite with no barrier, which may be too easy, the precursor alone first goes on depositing at 275 °C in rev-vdW-DF2. Only bare C atoms and chains become graphite, so any other fragments can jam the face, and delay that by over 100 K.", "rev-vdW-DF2": 0.0, "r²SCAN+rVV10": 0.0, "optB88-vdW": 0.0, "RPBE": 0.0}, {"member": "Rh(MeCp)(chd)", "note": "At 600 °C in rev-vdW-DF2; 475 and 550 °C in optB88-vdW the deposit rises in step with the precursor's dose, though the precursor alone deposits almost nothing. That run has only the shared steps, and may crowd the precursor's own O, N or Si differently, so either result may be false. In the model all sites are alike, and each fragment and top has the best place that was found, so on this face every site can act as the step's edge, and the terraces have no paths of their own. As the precursor lands, a ligand already lets go of much of its hold on the metal, so its binding includes that, and its first barriers aren't those of the whole molecule. Whether a search finds such a form is partly chance, and can make similar precursors' binding differ by over 2 eV. The precursor's carbon has no sink in the model's main runs, so any that stays shuts the face, and limits the growth by assumption. A lack of deposition by the precursor alone, or a window's upper end, is therefore no sign that it's stable. In the other limit, if its carbon can also become graphite with no barrier, which may be too easy, the precursor alone first goes on depositing at 100 °C in rev-vdW-DF2. Only bare C atoms and chains become graphite, so any other fragments can jam the face, and delay that by over 100 K. Growth counts as self-limited at 100, 325 and 525 to 575 °C in rev-vdW-DF2; 200 to 300, 400 to 450 and 500 °C in optB88-vdW, though it's unlimited at a lower temperature. Only thresholds tell the two apart, so it may still rise in step with the dose. ", "rev-vdW-DF2": 0.0, "r²SCAN+rVV10": 0.0, "optB88-vdW": 0.0, "RPBE": 0.0}, {"member": "Rh(acac)(CO)2", "note": "In the model all sites are alike, and each fragment and top has the best place that was found, so on this face every site can act as the step's edge, and the terraces have no paths of their own. As the precursor lands, a ligand already lets go of much of its hold on the metal, so its binding includes that, and its first barriers aren't those of the whole molecule. Whether a search finds such a form is partly chance, and can make similar precursors' binding differ by over 2 eV. The precursor's carbon has no sink in the model's main runs, so any that stays shuts the face, and limits the growth by assumption. A lack of deposition by the precursor alone, or a window's upper end, is therefore no sign that it's stable. In the other limit, if its carbon can also become graphite with no barrier, which may be too easy, the precursor alone first goes on depositing at 125 °C in rev-vdW-DF2. Only bare C atoms and chains become graphite, so any other fragments can jam the face, and delay that by over 100 K. Near or below the simulated amounts of C*, DFT's layers rebuild the face or react, so their saturation is unsure, and a real face may go on reacting.", "rev-vdW-DF2": 0.0, "r²SCAN+rVV10": 0.0, "optB88-vdW": 0.0, "RPBE": 0.0}, {"member": "Rh(acac)(cod)", "note": "In the model all sites are alike, and each fragment and top has the best place that was found, so on this face every site can act as the step's edge, and the terraces have no paths of their own. As the precursor lands, a ligand already lets go of much of its hold on the metal, so its binding includes that, and its first barriers aren't those of the whole molecule. Whether a search finds such a form is partly chance, and can make similar precursors' binding differ by over 2 eV. The precursor's carbon has no sink in the model's main runs, so any that stays shuts the face, and limits the growth by assumption. A lack of deposition by the precursor alone, or a window's upper end, is therefore no sign that it's stable. In the other limit, if its carbon can also become graphite with no barrier, which may be too easy, the precursor alone first goes on depositing at 275 °C in rev-vdW-DF2. Only bare C atoms and chains become graphite, so any other fragments can jam the face, and delay that by over 100 K. Near or below the simulated amounts of C*, DFT's layers rebuild the face or react, so their saturation is unsure, and a real face may go on reacting.", "rev-vdW-DF2": 0.0, "r²SCAN+rVV10": 0.0, "optB88-vdW": 0.0, "RPBE": 0.0}, {"member": "Rh(acac)3", "note": "In the model all sites are alike, and each fragment and top has the best place that was found, so on this face every site can act as the step's edge, and the terraces have no paths of their own. The precursor's carbon has no sink in the model's main runs, so any that stays shuts the face, and limits the growth by assumption. A lack of deposition by the precursor alone, or a window's upper end, is therefore no sign that it's stable. In the other limit, if its carbon can also become graphite with no barrier, which may be too easy, the precursor alone first goes on depositing at 200 °C in rev-vdW-DF2. Only bare C atoms and chains become graphite, so any other fragments can jam the face, and delay that by over 100 K. Near or below the simulated amounts of C*, DFT's layers rebuild the face or react, so their saturation is unsure, and a real face may go on reacting.", "rev-vdW-DF2": 0.0, "r²SCAN+rVV10": 0.0, "optB88-vdW": 0.0, "RPBE": 0.0}, {"member": "Rh(cod)Cp", "note": "In the model all sites are alike, and each fragment and top has the best place that was found, so on this face every site can act as the step's edge, and the terraces have no paths of their own. As the precursor lands, a ligand already lets go of much of its hold on the metal, so its binding includes that, and its first barriers aren't those of the whole molecule. Whether a search finds such a form is partly chance, and can make similar precursors' binding differ by over 2 eV. The precursor's carbon has no sink in the model's main runs, so any that stays shuts the face, and limits the growth by assumption. A lack of deposition by the precursor alone, or a window's upper end, is therefore no sign that it's stable. In the other limit, if its carbon can also become graphite with no barrier, which may be too easy, the precursor alone first goes on depositing at 300 °C in rev-vdW-DF2. Only bare C atoms and chains become graphite, so any other fragments can jam the face, and delay that by over 100 K.", "rev-vdW-DF2": 0.0, "r²SCAN+rVV10": 0.0, "optB88-vdW": 0.0, "RPBE": 0.0}, {"member": "Rh(hfac)(CO)2", "note": "In the model all sites are alike, and each fragment and top has the best place that was found, so on this face every site can act as the step's edge, and the terraces have no paths of their own. As the precursor lands, a ligand already lets go of much of its hold on the metal, so its binding includes that, and its first barriers aren't those of the whole molecule. Whether a search finds such a form is partly chance, and can make similar precursors' binding differ by over 2 eV. The precursor's carbon has no sink in the model's main runs, so any that stays shuts the face, and limits the growth by assumption. A lack of deposition by the precursor alone, or a window's upper end, is therefore no sign that it's stable. In the other limit, if its carbon can also become graphite with no barrier, which may be too easy, the precursor alone still stops up to 650 °C in rev-vdW-DF2. Other residues, or fragments that don't reach bare C, can still shut the face, so that is no sign of stability either.", "rev-vdW-DF2": 0.0, "r²SCAN+rVV10": 0.0, "optB88-vdW": 0.0, "RPBE": 0.0}, {"member": "RhCp(CO)2", "note": "In the model all sites are alike, and each fragment and top has the best place that was found, so on this face every site can act as the step's edge, and the terraces have no paths of their own. As the precursor lands, a ligand already lets go of much of its hold on the metal, so its binding includes that, and its first barriers aren't those of the whole molecule. Whether a search finds such a form is partly chance, and can make similar precursors' binding differ by over 2 eV. The precursor's carbon has no sink in the model's main runs, so any that stays shuts the face, and limits the growth by assumption. A lack of deposition by the precursor alone, or a window's upper end, is therefore no sign that it's stable. In the other limit, if its carbon can also become graphite with no barrier, which may be too easy, the precursor alone first goes on depositing at 350 °C in rev-vdW-DF2. Only bare C atoms and chains become graphite, so any other fragments can jam the face, and delay that by over 100 K.", "rev-vdW-DF2": 0.0, "r²SCAN+rVV10": 0.0, "optB88-vdW": 0.0, "RPBE": 0.0}, {"member": "[RhCl(CO)2]2", "note": "In the model all sites are alike, and each fragment and top has the best place that was found, so on this face every site can act as the step's edge, and the terraces have no paths of their own. The precursor's carbon has no sink in the model's main runs, so any that stays shuts the face, and limits the growth by assumption. A lack of deposition by the precursor alone, or a window's upper end, is therefore no sign that it's stable. In the other limit, if its carbon can also become graphite with no barrier, which may be too easy, the precursor alone first goes on depositing at 175 °C in rev-vdW-DF2. Only bare C atoms and chains become graphite, so any other fragments can jam the face, and delay that by over 100 K. RhCl3 (which is assumed to be as volatile as RhI3) leaves as fast as its vapour pressure in the model allows at 475 to 575 °C in rev-vdW-DF2; 550 to 650 °C in r²SCAN+rVV10; 525 to 650 °C in optB88-vdW. That rate is an upper bound, and the pressure can be several powers of ten off, so any etching, onset or end of growth there is unsure. At 175 to 300 °C in rev-vdW-DF2; 225 to 300 °C in r²SCAN+rVV10; 200 to 300 °C in optB88-vdW; 150 to 350 °C in RPBE the face grows under a layer of RhCl3*, whose volatility is assumed and whose size is rough, so that growth may be false.", "rev-vdW-DF2": 0.0, "r²SCAN+rVV10": 0.0, "optB88-vdW": 0.0, "RPBE": 0.0}, {"member": "[RhCl(PF3)2]2", "note": "In the model all sites are alike, and each fragment and top has the best place that was found, so on this face every site can act as the step's edge, and the terraces have no paths of their own. RhCl3 (which is assumed to be as volatile as RhI3) leaves as fast as its vapour pressure in the model allows at 550 to 625 °C in r²SCAN+rVV10; 525 to 550 °C in optB88-vdW. That rate is an upper bound, and the pressure can be several powers of ten off, so any etching, onset or end of growth there is unsure. At 300 °C in rev-vdW-DF2; 300 °C in optB88-vdW; 250 to 350 °C in RPBE the face grows under a layer of RhCl3*, whose volatility is assumed and whose size is rough, so that growth may be false.", "rev-vdW-DF2": 0.0, "r²SCAN+rVV10": 25.0, "optB88-vdW": 0.0, "RPBE": 0.0}], "agreement": {"margin": 25.0, "all methods but RPBE": {"on_each_member's_sign": {"agree": 0, "disagree": 0, "too_close_to_tell": 16}, "on_each_pair's_order": {"agree": 0, "disagree": 0, "too_close_to_tell": 120}}, "all methods": {"on_each_member's_sign": {"agree": 0, "disagree": 0, "too_close_to_tell": 16}, "on_each_pair's_order": {"agree": 0, "disagree": 0, "too_close_to_tell": 120}}, "r²SCAN+rVV10 against rev-vdW-DF2": {"on_each_member's_sign": {"agree": 0, "disagree": 0, "too_close_to_tell": 16}, "on_each_pair's_order": {"agree": 0, "disagree": 0, "too_close_to_tell": 120}, "mean_difference": 1.56, "mean_absolute_difference_as_percent_of_the_mean_size": null, "mean_absolute_difference_in_changes_between_members_as_percent_of_their_mean_size": null}, "optB88-vdW against rev-vdW-DF2": {"on_each_member's_sign": {"agree": 0, "disagree": 0, "too_close_to_tell": 16}, "on_each_pair's_order": {"agree": 0, "disagree": 0, "too_close_to_tell": 120}, "mean_difference": 0.0, "mean_absolute_difference_as_percent_of_the_mean_size": null, "mean_absolute_difference_in_changes_between_members_as_percent_of_their_mean_size": null}, "RPBE against rev-vdW-DF2": {"on_each_member's_sign": {"agree": 0, "disagree": 0, "too_close_to_tell": 16}, "on_each_pair's_order": {"agree": 0, "disagree": 0, "too_close_to_tell": 120}, "mean_difference": 0.0, "mean_absolute_difference_as_percent_of_the_mean_size": null, "mean_absolute_difference_in_changes_between_members_as_percent_of_their_mean_size": null}}}]}